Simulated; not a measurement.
{"series": "Thermal ALD on Ir(111) with O3", "what_changes": "the metal's precursor", "about": "These values are gathered from the members' own records, and the series may have further members that aren't given here. A pair of members is compared in the methods that have both. The methods disagree on it if two put it in opposite orders, each by more than any stated margin, and it's otherwise too close to tell if one is within that margin. Signs are counted likewise. A percentage is null where the mean size is within the margin. Agreement between methods doesn't show that they're right.", "quantities": [{"quantity": "the lowest temperature at which the film grows, limited or not, in K", "methods_and_checks": ["Our own mean-field simulations of thermal ALD on one face of the film, every 25 °C from 50 to 650 °C, with rate constants from plane-wave DFT: rev-vdW-DF2's structures and vibrations, and each functional's single points. Doses are 10 Pa of the precursor for 2 s and 100 Pa of each co-reactant for 10 s. optB88-vdW is close kin to rev-vdW-DF2, and RPBE has no dispersion, which can give a molecule a false barrier to landing. The model has only the film's own surface and buries free carbon only where a quantity says so, so it can miss the decomposition that ends a real window. It assumes that by-products never return, so that an uphill cycle can run, that a dose of Si or B limits itself, and that just one layer of a compound film can react in a cycle, and mixes freely. It also assumes that H and a co-reactant's own species don't crowd the precursor's, though in DFT's layers they do. Many windows rest on that, so a note gives rev-vdW-DF2's value with shared crowding where it differs. Each cycle has its own list of steps, whose choice can change a carbon-bearing precursor's growth hundreds of times, and decide whether there is any. A full layer can jam, since a step's products need their whole size in it, which can give a false lack of growth. Growth counts as the film's where it's near its composition, the precursor doesn't go on depositing with its residues, and no one foreign solid stays favoured, with over one atom a nm² of its foreign elements on the face, through all the doses (in unlimited growth, the precursor's) of the last cycle, or of most of the last ones where they swing. One usually is after some dose, so a real film may be impure. Growth doesn't count as self-limited where a longer dose of the precursor, or of a co-reactant with Al or Zn, was found to raise the deposit steeply, to several layers. All four functionals put every checked deposition from a halide, a carbonyl or RuO4 too far uphill, by about half of its enthalpy's mean size, so a lack of growth, or etching, may be false even where they agree. This model missed our pass mark against published processes (70% of each outcome right, and temperatures within 50 K, better than guessing their median and 75% in order). So did an earlier version, whose cases guided its changes. It ran at its own doses, on flat faces, and is fitted to no case, but wasn't built blind to any. Growth counted, self-limited or not, at any temperature that the paper tried, unless one foreign solid stayed favoured. The figures are rev-vdW-DF2's. Its new cases are too few for a pass. Of 6 processes that grew the metal, it grew it in 3, but all of those are just old cases with one more dose. In 6 that grew an oxide or a nitride, it grew no metal, but nothing else either. For 7 precursors, its temperatures of decomposition were a mean 219 K from the published ones (42% of the absolute temperature; +162 K with its sign), or 120 K (23%; +40 K) if their carbon can become graphite, against 85 K for guessing their median. Many of the published ones are only upper bounds, and one is disputed. On the old cases, which are no test of the changes, it grew the metal in 19 of the 24 that did (RPBE in 4, and rev-vdW-DF2 in 2 if every adsorbate crowds every other), and wrongly in 3 of the 11 that didn't. It was off by 78 K (16%; +58 K) in 18 lowest reported temperatures of growth, against 47 K for guessing, and by 267 K (50%; +255 K) in 8 of decomposition, or 126 K (24%; +37 K) with graphite, against 86 K. Temperatures outside 50 to 650 °C count as those ends, and without graphite 9 of the 15 precursors didn't decompose below 650 °C. Most of the processes that grew the metal burn the ligands of Ru, Rh or Ir, and none confirms the model's growth from a chloride, or of a silicide or an aluminide. The model also missed our pass mark on published processes for Co, Cu, Ni, Pt, W and four nitrides, with no silicide or aluminide among them. They were listed beforehand, but the model was then changed after runs on closely related cycles, and a few weren't calculated. In rev-vdW-DF2 it grew the metal in 13 of 15 that did (7 if every adsorbate crowds every other, and 4 in RPBE), though two of those were only a Cu precursor's own decomposition. The count stayed at 13 until more of nitrogen's steps were added, which made it 14, but that came after these results had been seen, so the gain is no test. It grew the metal in just 2 of 12 more that had been set aside as poorer tests. It grew a conducting nitride in 2 of 10 that did, and only from 450 °C. Of 28 that gave an oxide, another nitride or nothing, it wrongly grew the conductor in 11 (4 with that crowding), and nothing in 14. With O₂ or O₃ as the only co-reactant, all 12 processes of Co, Cu, Ni and W really gave oxides, but it gave the metal in 7. It was off by a mean 122 K (23% of the absolute temperature; +89 K with its sign) in 11 lowest reported temperatures of growth, most of all on the nitrides, against 79 K for guessing their median. In 11 temperatures of decomposition, many only bounds and none on Cu or Ni, it was off by 264 K (51%; +264 K), or 135 K (26%; +84 K) with graphite, against 66 K. Those figures count as 650 °C the 2 that didn't grow below that, and the 7 that didn't decompose (1 with graphite)."], "members": [{"member": "Ir(C2H4)2(acac)", "note": "None up to 923 K in RPBE. With shared crowding, 623 K. The cycles already deposit from 398 K in rev-vdW-DF2 (solid IrO2), 398 K in r²SCAN+rVV10 (solid IrO2) and 448 K in optB88-vdW (solid IrO2), and only the favouring of that solid keeps this from counting. How much of it would form wasn't calculated. At 275 °C rev-vdW-DF2 favours solid C after Ir(C2H4)2(acac), by 0.99 eV an atom; and IrO2 after O3, by 1.02 eV an atom. The model keeps such atoms on top, for another dose to remove, so a real film may be less pure, or that solid. The precursor's carbon has no sink in the model's main runs, so any that stays shuts the face, and limits the growth by assumption. A lack of deposition by the precursor alone, or a window's upper end, is therefore no sign that it's stable. Only bare C atoms and chains become graphite, so any other fragments can jam the face, and delay that by over 100 K. IrO2 or IrO3 leaves as fast as its vapour pressure in the model allows at 325 to 350 and 425 to 650 °C in rev-vdW-DF2; 500 to 650 °C in r²SCAN+rVV10; 325 to 650 °C in optB88-vdW. That rate is an upper bound, and the pressure can be several powers of ten off, so any etching, onset or end of growth there is unsure. Up to 400 °C the film is etched as IrO3 in only some functionals (50 to 400 °C in RPBE), so that may be their error. At 50 °C that gas's vapour pressure is about 1e-21 Pa in rev-vdW-DF2, 1e-30 Pa in r²SCAN+rVV10, 1e-22 Pa in optB88-vdW and 1e2 Pa in RPBE. Near or below the simulated amounts of O*, DFT's layers rebuild the face or react, so their saturation is unsure, and a real face may go on reacting.", "rev-vdW-DF2": 423.0, "r²SCAN+rVV10": 448.0, "optB88-vdW": 473.0}, {"member": "Ir(C2H4)2Cp", "note": "None up to 923 K in RPBE. With shared crowding, none. The cycles already deposit from 498 K in optB88-vdW (solid IrO2), and only the favouring of that solid keeps this from counting. How much of it would form wasn't calculated. At 325 °C rev-vdW-DF2 favours solid C after Ir(C2H4)2Cp, by 0.80 eV an atom; and IrO2 after O3, by 0.97 eV an atom. The model keeps such atoms on top, for another dose to remove, so a real film may be less pure, or that solid. The precursor's carbon has no sink in the model's main runs, so any that stays shuts the face, and limits the growth by assumption. A lack of deposition by the precursor alone, or a window's upper end, is therefore no sign that it's stable. In the other limit, if its carbon can also become graphite with no barrier, which may be too easy, the precursor alone first goes on depositing at 400 °C in rev-vdW-DF2. Only bare C atoms and chains become graphite, so any other fragments can jam the face, and delay that by over 100 K. IrO2 or IrO3 leaves as fast as its vapour pressure in the model allows at 325 to 350 and 425 to 650 °C in rev-vdW-DF2; 500 to 650 °C in r²SCAN+rVV10; 325 to 650 °C in optB88-vdW. That rate is an upper bound, and the pressure can be several powers of ten off, so any etching, onset or end of growth there is unsure. Up to 400 °C the film is etched as IrO3 in only some functionals (50 to 400 °C in RPBE), so that may be their error. At 50 °C that gas's vapour pressure is about 1e-21 Pa in rev-vdW-DF2, 1e-30 Pa in r²SCAN+rVV10, 1e-22 Pa in optB88-vdW and 1e2 Pa in RPBE. Near or below the simulated amounts of O*, DFT's layers rebuild the face or react, so their saturation is unsure, and a real face may go on reacting.", "rev-vdW-DF2": 498.0, "r²SCAN+rVV10": 598.0, "optB88-vdW": 523.0}, {"member": "Ir(CH2CHCH2)(CO)3", "note": "Perhaps lower in rev-vdW-DF2, r²SCAN+rVV10, optB88-vdW and RPBE. With shared crowding, none. The model keeps such atoms on top, for another dose to remove, so a real film may be less pure, or that solid. The precursor's carbon has no sink in the model's main runs, so any that stays shuts the face, and limits the growth by assumption. A lack of deposition by the precursor alone, or a window's upper end, is therefore no sign that it's stable. In the other limit, if its carbon can also become graphite with no barrier, which may be too easy, the precursor alone first goes on depositing at 75 °C in rev-vdW-DF2. Only bare C atoms and chains become graphite, so any other fragments can jam the face, and delay that by over 100 K. IrO2 or IrO3 leaves as fast as its vapour pressure in the model allows at 325 to 350 and 425 to 650 °C in rev-vdW-DF2; 500 to 650 °C in r²SCAN+rVV10; 325 to 650 °C in optB88-vdW. That rate is an upper bound, and the pressure can be several powers of ten off, so any etching, onset or end of growth there is unsure. Only thresholds tell the two apart, so it may still rise in step with the dose. At 75 °C that gas's vapour pressure is about 1e-19 Pa in rev-vdW-DF2, 1e-27 Pa in r²SCAN+rVV10, 1e-20 Pa in optB88-vdW and 1e2 Pa in RPBE. Near or below the simulated amounts of O*, DFT's layers rebuild the face or react, so their saturation is unsure, and a real face may go on reacting."}, {"member": "Ir(CH2CHCH2)3", "note": "None up to 923 K in RPBE. With shared crowding, 623 K. The cycles already deposit from 348 K in rev-vdW-DF2 (solid IrO2), 348 K in r²SCAN+rVV10 (solid IrO2) and 398 K in optB88-vdW (solid IrO2), and only the favouring of that solid keeps this from counting. How much of it would form wasn't calculated. At 275 °C rev-vdW-DF2 favours solid C after Ir(CH2CHCH2)3, by 1.06 eV an atom; and IrO2 after O3, by 1.02 eV an atom. The model keeps such atoms on top, for another dose to remove, so a real film may be less pure, or that solid. As the precursor lands, a ligand already lets go of much of its hold on the metal, so its binding includes that, and its first barriers aren't those of the whole molecule. Whether a search finds such a form is partly chance, and can make similar precursors' binding differ by over 2 eV. The precursor's carbon has no sink in the model's main runs, so any that stays shuts the face, and limits the growth by assumption. A lack of deposition by the precursor alone, or a window's upper end, is therefore no sign that it's stable. Only bare C atoms and chains become graphite, so any other fragments can jam the face, and delay that by over 100 K. IrO2 or IrO3 leaves as fast as its vapour pressure in the model allows at 325 to 350 and 425 to 650 °C in rev-vdW-DF2; 500 to 650 °C in r²SCAN+rVV10; 325 to 650 °C in optB88-vdW. That rate is an upper bound, and the pressure can be several powers of ten off, so any etching, onset or end of growth there is unsure. Up to 400 °C the film is etched as IrO3 in only some functionals (50 to 400 °C in RPBE), so that may be their error. At 50 °C that gas's vapour pressure is about 1e-21 Pa in rev-vdW-DF2, 1e-30 Pa in r²SCAN+rVV10, 1e-22 Pa in optB88-vdW and 1e2 Pa in RPBE. Near or below the simulated amounts of O*, DFT's layers rebuild the face or react, so their saturation is unsure, and a real face may go on reacting.", "rev-vdW-DF2": 423.0, "r²SCAN+rVV10": 448.0, "optB88-vdW": 423.0}, {"member": "Ir(CH2CHCHCH2)Cp", "note": "None up to 923 K in RPBE. With shared crowding, none. At 350 °C rev-vdW-DF2 favours solid C after Ir(CH2CHCHCH2)Cp, by 1.20 eV an atom; and IrO2 after O3, by 0.95 eV an atom. The model keeps such atoms on top, for another dose to remove, so a real film may be less pure, or that solid. The precursor's carbon has no sink in the model's main runs, so any that stays shuts the face, and limits the growth by assumption. A lack of deposition by the precursor alone, or a window's upper end, is therefore no sign that it's stable. In the other limit, if its carbon can also become graphite with no barrier, which may be too easy, the precursor alone first goes on depositing at 475 °C in rev-vdW-DF2. Only bare C atoms and chains become graphite, so any other fragments can jam the face, and delay that by over 100 K. IrO2 or IrO3 leaves as fast as its vapour pressure in the model allows at 325 to 350 and 425 to 650 °C in rev-vdW-DF2; 500 to 650 °C in r²SCAN+rVV10; 325 to 650 °C in optB88-vdW. That rate is an upper bound, and the pressure can be several powers of ten off, so any etching, onset or end of growth there is unsure. Up to 400 °C the film is etched as IrO3 in only some functionals (50 to 400 °C in RPBE), so that may be their error. At 50 °C that gas's vapour pressure is about 1e-21 Pa in rev-vdW-DF2, 1e-30 Pa in r²SCAN+rVV10, 1e-22 Pa in optB88-vdW and 1e2 Pa in RPBE. Near or below the simulated amounts of O*, DFT's layers rebuild the face or react, so their saturation is unsure, and a real face may go on reacting.", "rev-vdW-DF2": 573.0, "r²SCAN+rVV10": 598.0, "optB88-vdW": 573.0}, {"member": "Ir(EtCp)(CO)2", "note": "None up to 923 K in optB88-vdW and RPBE. With shared crowding, none. The cycles already deposit from 498 K in rev-vdW-DF2 (solid C), 523 K in r²SCAN+rVV10 (solid IrO2) and 498 K in optB88-vdW (solid C), and only the favouring of that solid keeps this from counting. How much of it would form wasn't calculated. At 375 °C rev-vdW-DF2 favours solid C after Ir(EtCp)(CO)2, by 1.01 eV an atom; and IrO2 after O3, by 0.92 eV an atom. The model keeps such atoms on top, for another dose to remove, so a real film may be less pure, or that solid. At 600 °C in r²SCAN+rVV10 the deposit rises in step with the precursor's dose, though the precursor alone deposits almost nothing. That run has only the shared steps, and may crowd the precursor's own O, N or Si differently, so either result may be false. As the precursor lands, a ligand already lets go of much of its hold on the metal, so its binding includes that, and its first barriers aren't those of the whole molecule. Whether a search finds such a form is partly chance, and can make similar precursors' binding differ by over 2 eV. The precursor's carbon has no sink in the model's main runs, so any that stays shuts the face, and limits the growth by assumption. A lack of deposition by the precursor alone, or a window's upper end, is therefore no sign that it's stable. Only bare C atoms and chains become graphite, so any other fragments can jam the face, and delay that by over 100 K. IrO2 or IrO3 leaves as fast as its vapour pressure in the model allows at 325 to 350 and 425 to 650 °C in rev-vdW-DF2; 500 to 650 °C in r²SCAN+rVV10; 350 to 650 °C in optB88-vdW. That rate is an upper bound, and the pressure can be several powers of ten off, so any etching, onset or end of growth there is unsure. Growth counts as self-limited at 400 °C in rev-vdW-DF2, but may not be saturated, since at up to 100 K less the deposit rises steeply with a longer dose. Up to 400 °C the film is etched as IrO3 in only some functionals (50 to 400 °C in RPBE), so that may be their error. At 50 °C that gas's vapour pressure is about 1e-21 Pa in rev-vdW-DF2, 1e-30 Pa in r²SCAN+rVV10, 1e-22 Pa in optB88-vdW and 1e2 Pa in RPBE. Near or below the simulated amounts of O*, DFT's layers rebuild the face or react, so their saturation is unsure, and a real face may go on reacting.", "rev-vdW-DF2": 598.0, "r²SCAN+rVV10": 598.0}, {"member": "Ir(EtCp)(chd)", "note": "None up to 923 K in RPBE. With shared crowding, none. At 350 °C rev-vdW-DF2 favours solid C after Ir(EtCp)(chd), by 0.67 eV an atom; and IrO2 after O3, by 0.95 eV an atom. The model keeps such atoms on top, for another dose to remove, so a real film may be less pure, or that solid. The precursor's carbon has no sink in the model's main runs, so any that stays shuts the face, and limits the growth by assumption. A lack of deposition by the precursor alone, or a window's upper end, is therefore no sign that it's stable. In the other limit, if its carbon can also become graphite with no barrier, which may be too easy, the precursor alone first goes on depositing at 350 °C in rev-vdW-DF2. Only bare C atoms and chains become graphite, so any other fragments can jam the face, and delay that by over 100 K. IrO2 or IrO3 leaves as fast as its vapour pressure in the model allows at 325 to 350 and 425 to 650 °C in rev-vdW-DF2; 500 to 650 °C in r²SCAN+rVV10; 325 to 650 °C in optB88-vdW. That rate is an upper bound, and the pressure can be several powers of ten off, so any etching, onset or end of growth there is unsure. Up to 400 °C the film is etched as IrO3 in only some functionals (400 °C in rev-vdW-DF2; 50 to 400 °C in RPBE), so that may be their error. At 50 °C that gas's vapour pressure is about 1e-21 Pa in rev-vdW-DF2, 1e-30 Pa in r²SCAN+rVV10, 1e-22 Pa in optB88-vdW and 1e2 Pa in RPBE. Near or below the simulated amounts of O*, DFT's layers rebuild the face or react, so their saturation is unsure, and a real face may go on reacting.", "rev-vdW-DF2": 573.0, "r²SCAN+rVV10": 573.0, "optB88-vdW": 573.0}, {"member": "Ir(EtCp)(cod)", "note": "None up to 923 K in RPBE. With shared crowding, none. At 350 °C rev-vdW-DF2 favours solid C after Ir(EtCp)(cod), by 0.70 eV an atom; and IrO2 after O3, by 0.95 eV an atom. The model keeps such atoms on top, for another dose to remove, so a real film may be less pure, or that solid. The precursor's carbon has no sink in the model's main runs, so any that stays shuts the face, and limits the growth by assumption. A lack of deposition by the precursor alone, or a window's upper end, is therefore no sign that it's stable. In the other limit, if its carbon can also become graphite with no barrier, which may be too easy, the precursor alone first goes on depositing at 350 °C in rev-vdW-DF2. Only bare C atoms and chains become graphite, so any other fragments can jam the face, and delay that by over 100 K. IrO2 or IrO3 leaves as fast as its vapour pressure in the model allows at 325 to 350 and 425 to 650 °C in rev-vdW-DF2; 500 to 650 °C in r²SCAN+rVV10; 325 to 650 °C in optB88-vdW. That rate is an upper bound, and the pressure can be several powers of ten off, so any etching, onset or end of growth there is unsure. Up to 400 °C the film is etched as IrO3 in only some functionals (400 °C in rev-vdW-DF2; 400 °C in optB88-vdW; 50 to 400 °C in RPBE), so that may be their error. At 50 °C that gas's vapour pressure is about 1e-21 Pa in rev-vdW-DF2, 1e-30 Pa in r²SCAN+rVV10, 1e-22 Pa in optB88-vdW and 1e2 Pa in RPBE. Near or below the simulated amounts of O*, DFT's layers rebuild the face or react, so their saturation is unsure, and a real face may go on reacting.", "rev-vdW-DF2": 573.0, "r²SCAN+rVV10": 623.0, "optB88-vdW": 573.0}, {"member": "Ir(Me-amd)(CO)2", "note": "None up to 923 K in RPBE. With shared crowding, none. At 250 °C rev-vdW-DF2 favours solid C after Ir(Me-amd)(CO)2, by 0.84 eV an atom; and IrO2 after O3, by 1.05 eV an atom. The model keeps such atoms on top, for another dose to remove, so a real film may be less pure, or that solid. The precursor's carbon has no sink in the model's main runs, so any that stays shuts the face, and limits the growth by assumption. A lack of deposition by the precursor alone, or a window's upper end, is therefore no sign that it's stable. In the other limit, if its carbon can also become graphite with no barrier, which may be too easy, the precursor alone first goes on depositing at 175 °C in rev-vdW-DF2. Only bare C atoms and chains become graphite, so any other fragments can jam the face, and delay that by over 100 K. IrO2 or IrO3 leaves as fast as its vapour pressure in the model allows at 325 to 350 and 425 to 650 °C in rev-vdW-DF2; 500 to 650 °C in r²SCAN+rVV10; 325 to 650 °C in optB88-vdW. That rate is an upper bound, and the pressure can be several powers of ten off, so any etching, onset or end of growth there is unsure. Up to 400 °C the film is etched as IrO3 in only some functionals (50 to 400 °C in RPBE), so that may be their error. At 50 °C that gas's vapour pressure is about 1e-21 Pa in rev-vdW-DF2, 1e-30 Pa in r²SCAN+rVV10, 1e-22 Pa in optB88-vdW and 1e2 Pa in RPBE. Near or below the simulated amounts of O*, DFT's layers rebuild the face or react, so their saturation is unsure, and a real face may go on reacting.", "rev-vdW-DF2": 473.0, "r²SCAN+rVV10": 498.0, "optB88-vdW": 473.0}, {"member": "Ir(MeCp)(chd)", "note": "None up to 923 K in RPBE. With shared crowding, none. At 275 °C rev-vdW-DF2 favours solid C after Ir(MeCp)(chd), by 0.66 eV an atom; and IrO2 after O3, by 1.02 eV an atom. The model keeps such atoms on top, for another dose to remove, so a real film may be less pure, or that solid. The precursor's carbon has no sink in the model's main runs, so any that stays shuts the face, and limits the growth by assumption. A lack of deposition by the precursor alone, or a window's upper end, is therefore no sign that it's stable. In the other limit, if its carbon can also become graphite with no barrier, which may be too easy, the precursor alone first goes on depositing at 425 °C in rev-vdW-DF2. Only bare C atoms and chains become graphite, so any other fragments can jam the face, and delay that by over 100 K. IrO2 or IrO3 leaves as fast as its vapour pressure in the model allows at 325 to 350 and 425 to 650 °C in rev-vdW-DF2; 500 to 650 °C in r²SCAN+rVV10; 325 to 650 °C in optB88-vdW. That rate is an upper bound, and the pressure can be several powers of ten off, so any etching, onset or end of growth there is unsure. Up to 400 °C the film is etched as IrO3 in only some functionals (50 to 400 °C in RPBE), so that may be their error. At 50 °C that gas's vapour pressure is about 1e-21 Pa in rev-vdW-DF2, 1e-30 Pa in r²SCAN+rVV10, 1e-22 Pa in optB88-vdW and 1e2 Pa in RPBE. Near or below the simulated amounts of O*, DFT's layers rebuild the face or react, so their saturation is unsure, and a real face may go on reacting.", "rev-vdW-DF2": 448.0, "r²SCAN+rVV10": 473.0, "optB88-vdW": 498.0}, {"member": "Ir(MeCp)(cod)", "note": "None up to 923 K in RPBE. With shared crowding, none. At 350 °C rev-vdW-DF2 favours solid C after Ir(MeCp)(cod), by 0.85 eV an atom; and IrO2 after O3, by 0.95 eV an atom. The model keeps such atoms on top, for another dose to remove, so a real film may be less pure, or that solid. The precursor's carbon has no sink in the model's main runs, so any that stays shuts the face, and limits the growth by assumption. A lack of deposition by the precursor alone, or a window's upper end, is therefore no sign that it's stable. In the other limit, if its carbon can also become graphite with no barrier, which may be too easy, the precursor alone first goes on depositing at 400 °C in rev-vdW-DF2. Only bare C atoms and chains become graphite, so any other fragments can jam the face, and delay that by over 100 K. IrO2 or IrO3 leaves as fast as its vapour pressure in the model allows at 325 to 350 and 425 to 650 °C in rev-vdW-DF2; 500 to 650 °C in r²SCAN+rVV10; 325 to 650 °C in optB88-vdW. That rate is an upper bound, and the pressure can be several powers of ten off, so any etching, onset or end of growth there is unsure. Up to 400 °C the film is etched as IrO3 in only some functionals (400 °C in rev-vdW-DF2; 400 °C in optB88-vdW; 50 to 400 °C in RPBE), so that may be their error. At 50 °C that gas's vapour pressure is about 1e-21 Pa in rev-vdW-DF2, 1e-30 Pa in r²SCAN+rVV10, 1e-22 Pa in optB88-vdW and 1e2 Pa in RPBE. Near or below the simulated amounts of O*, DFT's layers rebuild the face or react, so their saturation is unsure, and a real face may go on reacting.", "rev-vdW-DF2": 573.0, "r²SCAN+rVV10": 598.0, "optB88-vdW": 573.0}, {"member": "Ir(acac)(CO)2", "note": "None up to 923 K in RPBE. With shared crowding, 573 K. The cycles already deposit from 423 K in rev-vdW-DF2 (solid IrO2), and only the favouring of that solid keeps this from counting. How much of it would form wasn't calculated. At 250 °C rev-vdW-DF2 favours solid C after Ir(acac)(CO)2, by 1.01 eV an atom; and IrO2 after O3, by 1.05 eV an atom. The model keeps such atoms on top, for another dose to remove, so a real film may be less pure, or that solid. The precursor's carbon has no sink in the model's main runs, so any that stays shuts the face, and limits the growth by assumption. A lack of deposition by the precursor alone, or a window's upper end, is therefore no sign that it's stable. In the other limit, if its carbon can also become graphite with no barrier, which may be too easy, the precursor alone first goes on depositing at 175 °C in rev-vdW-DF2. Only bare C atoms and chains become graphite, so any other fragments can jam the face, and delay that by over 100 K. IrO2 or IrO3 leaves as fast as its vapour pressure in the model allows at 325 to 350 and 425 to 650 °C in rev-vdW-DF2; 500 to 650 °C in r²SCAN+rVV10; 325 to 650 °C in optB88-vdW. That rate is an upper bound, and the pressure can be several powers of ten off, so any etching, onset or end of growth there is unsure. Up to 400 °C the film is etched as IrO3 in only some functionals (50 to 400 °C in RPBE), so that may be their error. At 50 °C that gas's vapour pressure is about 1e-21 Pa in rev-vdW-DF2, 1e-30 Pa in r²SCAN+rVV10, 1e-22 Pa in optB88-vdW and 1e2 Pa in RPBE. Near or below the simulated amounts of O*, DFT's layers rebuild the face or react, so their saturation is unsure, and a real face may go on reacting.", "rev-vdW-DF2": 448.0, "r²SCAN+rVV10": 423.0, "optB88-vdW": 473.0}, {"member": "Ir(acac)3", "note": "None up to 923 K in RPBE. With shared crowding, none. The cycles already deposit from 423 K in rev-vdW-DF2 (solid IrO2) and 398 K in r²SCAN+rVV10 (solid IrO2), and only the favouring of that solid keeps this from counting. How much of it would form wasn't calculated. At 275 °C rev-vdW-DF2 favours solid C after Ir(acac)3, by 0.81 eV an atom; and IrO2 after O3, by 1.02 eV an atom. The model keeps such atoms on top, for another dose to remove, so a real film may be less pure, or that solid. The precursor's carbon has no sink in the model's main runs, so any that stays shuts the face, and limits the growth by assumption. A lack of deposition by the precursor alone, or a window's upper end, is therefore no sign that it's stable. Only bare C atoms and chains become graphite, so any other fragments can jam the face, and delay that by over 100 K. IrO2 or IrO3 leaves as fast as its vapour pressure in the model allows at 325 to 350 and 425 to 650 °C in rev-vdW-DF2; 500 to 650 °C in r²SCAN+rVV10; 325 to 650 °C in optB88-vdW. That rate is an upper bound, and the pressure can be several powers of ten off, so any etching, onset or end of growth there is unsure. Up to 400 °C the film is etched as IrO3 in only some functionals (400 °C in rev-vdW-DF2; 400 °C in optB88-vdW; 50 to 400 °C in RPBE), so that may be their error. At 50 °C that gas's vapour pressure is about 1e-21 Pa in rev-vdW-DF2, 1e-30 Pa in r²SCAN+rVV10, 1e-22 Pa in optB88-vdW and 1e2 Pa in RPBE. Near or below the simulated amounts of O*, DFT's layers rebuild the face or react, so their saturation is unsure, and a real face may go on reacting.", "rev-vdW-DF2": 448.0, "r²SCAN+rVV10": 498.0, "optB88-vdW": 473.0}, {"member": "Ir(cod)Cp", "note": "None up to 923 K in rev-vdW-DF2 and RPBE. The cycles already deposit from 748 K in r²SCAN+rVV10 (solid C), and only the favouring of that solid keeps this from counting. How much of it would form wasn't calculated. The precursor's carbon has no sink in the model's main runs, so any that stays shuts the face, and limits the growth by assumption. A lack of deposition by the precursor alone, or a window's upper end, is therefore no sign that it's stable. In the other limit, if its carbon can also become graphite with no barrier, which may be too easy, the precursor alone first goes on depositing at 450 °C in rev-vdW-DF2. Only bare C atoms and chains become graphite, so any other fragments can jam the face, and delay that by over 100 K. IrO2 or IrO3 leaves as fast as its vapour pressure in the model allows at 325 to 350 and 425 to 650 °C in rev-vdW-DF2; 500 to 650 °C in r²SCAN+rVV10; 350 to 650 °C in optB88-vdW. That rate is an upper bound, and the pressure can be several powers of ten off, so any etching, onset or end of growth there is unsure. At 400 °C in rev-vdW-DF2; 400 °C in optB88-vdW the cycles don't settle, but swing, and their mean is given. Such swings need the model's uniform layer, and may not be real. Up to 400 °C the film is etched as IrO3 in only some functionals (350 to 400 °C in rev-vdW-DF2; 375 to 400 °C in optB88-vdW; 50 to 400 °C in RPBE), so that may be their error. At 50 °C that gas's vapour pressure is about 1e-21 Pa in rev-vdW-DF2, 1e-30 Pa in r²SCAN+rVV10, 1e-22 Pa in optB88-vdW and 1e2 Pa in RPBE. Near or below the simulated amounts of O*, DFT's layers rebuild the face or react, so their saturation is unsure, and a real face may go on reacting.", "r²SCAN+rVV10": 773.0, "optB88-vdW": 573.0}, {"member": "Ir(hfac)(CO)2", "note": "None up to 923 K in RPBE. With shared crowding, 648 K. The cycles already deposit from 523 K in rev-vdW-DF2 (solid IrO2), 573 K in r²SCAN+rVV10 (solid IrO2) and 523 K in optB88-vdW (solid IrO2), and only the favouring of that solid keeps this from counting. How much of it would form wasn't calculated. At 350 °C rev-vdW-DF2 favours solid C after Ir(hfac)(CO)2, by 0.42 eV an atom; and IrO2 after O3, by 0.95 eV an atom. The model keeps such atoms on top, for another dose to remove, so a real film may be less pure, or that solid. The precursor's carbon has no sink in the model's main runs, so any that stays shuts the face, and limits the growth by assumption. A lack of deposition by the precursor alone, or a window's upper end, is therefore no sign that it's stable. In the other limit, if its carbon can also become graphite with no barrier, which may be too easy, the precursor alone still stops up to 650 °C in rev-vdW-DF2. Other residues, or fragments that don't reach bare C, can still shut the face, so that is no sign of stability either. IrO2 or IrO3 leaves as fast as its vapour pressure in the model allows at 325 to 350 and 400 to 650 °C in rev-vdW-DF2; 500 to 650 °C in r²SCAN+rVV10; 325 to 650 °C in optB88-vdW. That rate is an upper bound, and the pressure can be several powers of ten off, so any etching, onset or end of growth there is unsure. At 325 °C in r²SCAN+rVV10; 350 to 400 °C in optB88-vdW the cycles don't settle, but swing, and their mean is given. Such swings need the model's uniform layer, and may not be real. Up to 400 °C the film is etched as IrO3 in only some functionals (50 to 400 °C in RPBE), so that may be their error. At 50 °C that gas's vapour pressure is about 1e-21 Pa in rev-vdW-DF2, 1e-30 Pa in r²SCAN+rVV10, 1e-22 Pa in optB88-vdW and 1e2 Pa in RPBE. Near or below the simulated amounts of O*, DFT's layers rebuild the face or react, so their saturation is unsure, and a real face may go on reacting.", "rev-vdW-DF2": 573.0, "r²SCAN+rVV10": 598.0, "optB88-vdW": 573.0}, {"member": "IrCl(CO)3", "note": "None up to 923 K in RPBE. At 275 °C rev-vdW-DF2 favours solid IrO2 after O3, by 1.02 eV an atom. The model keeps such atoms on top, for another dose to remove, so a real film may be less pure, or that solid. The precursor's carbon has no sink in the model's main runs, so any that stays shuts the face, and limits the growth by assumption. A lack of deposition by the precursor alone, or a window's upper end, is therefore no sign that it's stable. Only bare C atoms and chains become graphite, so any other fragments can jam the face, and delay that by over 100 K. IrCl3 (which is assumed to be as volatile as IrI3) or IrO2 or IrO3 leaves as fast as its vapour pressure in the model allows at 325 to 350 and 425 to 650 °C in rev-vdW-DF2; 500 to 650 °C in r²SCAN+rVV10; 325 to 650 °C in optB88-vdW. That rate is an upper bound, and the pressure can be several powers of ten off, so any etching, onset or end of growth there is unsure. At 50 °C that gas's vapour pressure is about 1e-21 Pa in rev-vdW-DF2, 1e-30 Pa in r²SCAN+rVV10, 1e-22 Pa in optB88-vdW and 1e2 Pa in RPBE. Near or below the simulated amounts of O*, DFT's layers rebuild the face or react, so their saturation is unsure, and a real face may go on reacting.", "rev-vdW-DF2": 548.0, "r²SCAN+rVV10": 498.0, "optB88-vdW": 548.0}, {"member": "IrCp(CO)2", "note": "None up to 923 K in RPBE. With shared crowding, 673 K. At 350 °C rev-vdW-DF2 favours solid C after IrCp(CO)2, by 1.12 eV an atom; and IrO2 after O3, by 0.95 eV an atom. The model keeps such atoms on top, for another dose to remove, so a real film may be less pure, or that solid. As the precursor lands, a ligand already lets go of much of its hold on the metal, so its binding includes that, and its first barriers aren't those of the whole molecule. Whether a search finds such a form is partly chance, and can make similar precursors' binding differ by over 2 eV. The precursor's carbon has no sink in the model's main runs, so any that stays shuts the face, and limits the growth by assumption. A lack of deposition by the precursor alone, or a window's upper end, is therefore no sign that it's stable. In the other limit, if its carbon can also become graphite with no barrier, which may be too easy, the precursor alone first goes on depositing at 450 °C in rev-vdW-DF2. Only bare C atoms and chains become graphite, so any other fragments can jam the face, and delay that by over 100 K. IrO2 or IrO3 leaves as fast as its vapour pressure in the model allows at 325 to 350 and 425 to 650 °C in rev-vdW-DF2; 500 to 650 °C in r²SCAN+rVV10; 325 to 650 °C in optB88-vdW. That rate is an upper bound, and the pressure can be several powers of ten off, so any etching, onset or end of growth there is unsure. Up to 400 °C the film is etched as IrO3 in only some functionals (50 to 400 °C in RPBE), so that may be their error. At 50 °C that gas's vapour pressure is about 1e-21 Pa in rev-vdW-DF2, 1e-30 Pa in r²SCAN+rVV10, 1e-22 Pa in optB88-vdW and 1e2 Pa in RPBE. Near or below the simulated amounts of O*, DFT's layers rebuild the face or react, so their saturation is unsure, and a real face may go on reacting.", "rev-vdW-DF2": 548.0, "r²SCAN+rVV10": 573.0, "optB88-vdW": 573.0}, {"member": "IrH(CO)4", "note": "Perhaps lower in rev-vdW-DF2, r²SCAN+rVV10, optB88-vdW and RPBE. At 75 °C rev-vdW-DF2 favours solid IrO2 after O3, by 1.26 eV an atom. The model keeps such atoms on top, for another dose to remove, so a real film may be less pure, or that solid. The precursor's carbon has no sink in the model's main runs, so any that stays shuts the face, and limits the growth by assumption. A lack of deposition by the precursor alone, or a window's upper end, is therefore no sign that it's stable. In the other limit, if its carbon can also become graphite with no barrier, which may be too easy, the precursor alone first goes on depositing at 75 °C in rev-vdW-DF2. Only bare C atoms and chains become graphite, so any other fragments can jam the face, and delay that by over 100 K. IrO2 or IrO3 leaves as fast as its vapour pressure in the model allows at 325 to 350 and 425 to 650 °C in rev-vdW-DF2; 500 to 650 °C in r²SCAN+rVV10; 325 to 650 °C in optB88-vdW. That rate is an upper bound, and the pressure can be several powers of ten off, so any etching, onset or end of growth there is unsure. Near or below the simulated amounts of O*, DFT's layers rebuild the face or react, so their saturation is unsure, and a real face may go on reacting."}, {"member": "IrH(PF3)4", "note": "None up to 923 K in RPBE. Perhaps lower in rev-vdW-DF2, r²SCAN+rVV10 and optB88-vdW. With shared crowding, none. The model keeps such atoms on top, for another dose to remove, so a real film may be less pure, or that solid. IrO2 or IrO3 leaves as fast as its vapour pressure in the model allows at 325 to 350 and 425 to 650 °C in rev-vdW-DF2; 500 to 650 °C in r²SCAN+rVV10; 325 to 650 °C in optB88-vdW. That rate is an upper bound, and the pressure can be several powers of ten off, so any etching, onset or end of growth there is unsure. Up to 400 °C the film is etched as IrO3 in only some functionals (400 °C in rev-vdW-DF2; 50 to 400 °C in RPBE), so that may be their error. At 50 °C that gas's vapour pressure is about 1e-21 Pa in rev-vdW-DF2, 1e-30 Pa in r²SCAN+rVV10, 1e-22 Pa in optB88-vdW and 1e2 Pa in RPBE. Near or below the simulated amounts of O*, DFT's layers rebuild the face or react, so their saturation is unsure, and a real face may go on reacting."}]}, {"quantity": "the lowest temperature at which the precursor by itself goes on depositing its metal, or a carbide, nitride, oxide or phosphide of it, in K", "methods_and_checks": ["Our own mean-field simulations of thermal ALD on one face of the film, every 25 °C from 50 to 650 °C, with rate constants from plane-wave DFT: rev-vdW-DF2's structures and vibrations, and each functional's single points. Doses are 10 Pa of the precursor for 2 s and 100 Pa of each co-reactant for 10 s. optB88-vdW is close kin to rev-vdW-DF2, and RPBE has no dispersion, which can give a molecule a false barrier to landing. The model has only the film's own surface and buries free carbon only where a quantity says so, so it can miss the decomposition that ends a real window. It assumes that by-products never return, so that an uphill cycle can run, that a dose of Si or B limits itself, and that just one layer of a compound film can react in a cycle, and mixes freely. It also assumes that H and a co-reactant's own species don't crowd the precursor's, though in DFT's layers they do. Many windows rest on that, so a note gives rev-vdW-DF2's value with shared crowding where it differs. Each cycle has its own list of steps, whose choice can change a carbon-bearing precursor's growth hundreds of times, and decide whether there is any. A full layer can jam, since a step's products need their whole size in it, which can give a false lack of growth. Growth counts as the film's where it's near its composition, the precursor doesn't go on depositing with its residues, and no one foreign solid stays favoured, with over one atom a nm² of its foreign elements on the face, through all the doses (in unlimited growth, the precursor's) of the last cycle, or of most of the last ones where they swing. One usually is after some dose, so a real film may be impure. Growth doesn't count as self-limited where a longer dose of the precursor, or of a co-reactant with Al or Zn, was found to raise the deposit steeply, to several layers. All four functionals put every checked deposition from a halide, a carbonyl or RuO4 too far uphill, by about half of its enthalpy's mean size, so a lack of growth, or etching, may be false even where they agree. This model missed our pass mark against published processes (70% of each outcome right, and temperatures within 50 K, better than guessing their median and 75% in order). So did an earlier version, whose cases guided its changes. It ran at its own doses, on flat faces, and is fitted to no case, but wasn't built blind to any. Growth counted, self-limited or not, at any temperature that the paper tried, unless one foreign solid stayed favoured. The figures are rev-vdW-DF2's. Its new cases are too few for a pass. Of 6 processes that grew the metal, it grew it in 3, but all of those are just old cases with one more dose. In 6 that grew an oxide or a nitride, it grew no metal, but nothing else either. For 7 precursors, its temperatures of decomposition were a mean 219 K from the published ones (42% of the absolute temperature; +162 K with its sign), or 120 K (23%; +40 K) if their carbon can become graphite, against 85 K for guessing their median. Many of the published ones are only upper bounds, and one is disputed. On the old cases, which are no test of the changes, it grew the metal in 19 of the 24 that did (RPBE in 4, and rev-vdW-DF2 in 2 if every adsorbate crowds every other), and wrongly in 3 of the 11 that didn't. It was off by 78 K (16%; +58 K) in 18 lowest reported temperatures of growth, against 47 K for guessing, and by 267 K (50%; +255 K) in 8 of decomposition, or 126 K (24%; +37 K) with graphite, against 86 K. Temperatures outside 50 to 650 °C count as those ends, and without graphite 9 of the 15 precursors didn't decompose below 650 °C. Most of the processes that grew the metal burn the ligands of Ru, Rh or Ir, and none confirms the model's growth from a chloride, or of a silicide or an aluminide. The model also missed our pass mark on published processes for Co, Cu, Ni, Pt, W and four nitrides, with no silicide or aluminide among them. They were listed beforehand, but the model was then changed after runs on closely related cycles, and a few weren't calculated. In rev-vdW-DF2 it grew the metal in 13 of 15 that did (7 if every adsorbate crowds every other, and 4 in RPBE), though two of those were only a Cu precursor's own decomposition. The count stayed at 13 until more of nitrogen's steps were added, which made it 14, but that came after these results had been seen, so the gain is no test. It grew the metal in just 2 of 12 more that had been set aside as poorer tests. It grew a conducting nitride in 2 of 10 that did, and only from 450 °C. Of 28 that gave an oxide, another nitride or nothing, it wrongly grew the conductor in 11 (4 with that crowding), and nothing in 14. With O₂ or O₃ as the only co-reactant, all 12 processes of Co, Cu, Ni and W really gave oxides, but it gave the metal in 7. It was off by a mean 122 K (23% of the absolute temperature; +89 K with its sign) in 11 lowest reported temperatures of growth, most of all on the nitrides, against 79 K for guessing their median. In 11 temperatures of decomposition, many only bounds and none on Cu or Ni, it was off by 264 K (51%; +264 K), or 135 K (26%; +84 K) with graphite, against 66 K. Those figures count as 650 °C the 2 that didn't grow below that, and the 7 that didn't decompose (1 with graphite)."], "members": [{"member": "Ir(C2H4)2(acac)", "note": "No temperature can be given in RPBE. The precursor's carbon has no sink in the model's main runs, so any that stays shuts the face, and limits the growth by assumption. A lack of deposition by the precursor alone, or a window's upper end, is therefore no sign that it's stable. Only bare C atoms and chains become graphite, so any other fragments can jam the face, and delay that by over 100 K. Near or below the simulated amounts of O*, DFT's layers rebuild the face or react, so their saturation is unsure, and a real face may go on reacting.", "rev-vdW-DF2": 623.0, "r²SCAN+rVV10": 648.0, "optB88-vdW": 598.0}, {"member": "Ir(C2H4)2Cp", "note": "No temperature can be given in rev-vdW-DF2, r²SCAN+rVV10, optB88-vdW and RPBE. The precursor's carbon has no sink in the model's main runs, so any that stays shuts the face, and limits the growth by assumption. A lack of deposition by the precursor alone, or a window's upper end, is therefore no sign that it's stable. In the other limit, if its carbon can also become graphite with no barrier, which may be too easy, the precursor alone first goes on depositing at 400 °C in rev-vdW-DF2. Only bare C atoms and chains become graphite, so any other fragments can jam the face, and delay that by over 100 K."}, {"member": "Ir(CH2CHCH2)(CO)3", "note": "With shared crowding, 373 K. The precursor's carbon has no sink in the model's main runs, so any that stays shuts the face, and limits the growth by assumption. A lack of deposition by the precursor alone, or a window's upper end, is therefore no sign that it's stable. In the other limit, if its carbon can also become graphite with no barrier, which may be too easy, the precursor alone first goes on depositing at 75 °C in rev-vdW-DF2. Only bare C atoms and chains become graphite, so any other fragments can jam the face, and delay that by over 100 K. Near or below the simulated amounts of O*, DFT's layers rebuild the face or react, so their saturation is unsure, and a real face may go on reacting.", "rev-vdW-DF2": 348.0, "r²SCAN+rVV10": 373.0, "optB88-vdW": 348.0, "RPBE": 473.0}, {"member": "Ir(CH2CHCH2)3", "note": "No temperature can be given in RPBE. With shared crowding, 623 K. As the precursor lands, a ligand already lets go of much of its hold on the metal, so its binding includes that, and its first barriers aren't those of the whole molecule. Whether a search finds such a form is partly chance, and can make similar precursors' binding differ by over 2 eV. The precursor's carbon has no sink in the model's main runs, so any that stays shuts the face, and limits the growth by assumption. A lack of deposition by the precursor alone, or a window's upper end, is therefore no sign that it's stable. Only bare C atoms and chains become graphite, so any other fragments can jam the face, and delay that by over 100 K.", "rev-vdW-DF2": 673.0, "r²SCAN+rVV10": 573.0, "optB88-vdW": 648.0}, {"member": "Ir(CH2CHCHCH2)Cp", "note": "No temperature can be given in RPBE. With shared crowding, 773 K. The precursor's carbon has no sink in the model's main runs, so any that stays shuts the face, and limits the growth by assumption. A lack of deposition by the precursor alone, or a window's upper end, is therefore no sign that it's stable. In the other limit, if its carbon can also become graphite with no barrier, which may be too easy, the precursor alone first goes on depositing at 475 °C in rev-vdW-DF2. Only bare C atoms and chains become graphite, so any other fragments can jam the face, and delay that by over 100 K.", "rev-vdW-DF2": 848.0, "r²SCAN+rVV10": 873.0, "optB88-vdW": 848.0}, {"member": "Ir(EtCp)(CO)2", "note": "No temperature can be given in r²SCAN+rVV10. With shared crowding, 373 K. At 600 °C in r²SCAN+rVV10 the deposit rises in step with the precursor's dose, though the precursor alone deposits almost nothing. That run has only the shared steps, and may crowd the precursor's own O, N or Si differently, so either result may be false. As the precursor lands, a ligand already lets go of much of its hold on the metal, so its binding includes that, and its first barriers aren't those of the whole molecule. Whether a search finds such a form is partly chance, and can make similar precursors' binding differ by over 2 eV. The precursor's carbon has no sink in the model's main runs, so any that stays shuts the face, and limits the growth by assumption. A lack of deposition by the precursor alone, or a window's upper end, is therefore no sign that it's stable. Only bare C atoms and chains become graphite, so any other fragments can jam the face, and delay that by over 100 K. Near or below the simulated amounts of O*, DFT's layers rebuild the face or react, so their saturation is unsure, and a real face may go on reacting.", "rev-vdW-DF2": 523.0, "optB88-vdW": 473.0, "RPBE": 598.0}, {"member": "Ir(EtCp)(chd)", "note": "No temperature can be given in rev-vdW-DF2, r²SCAN+rVV10, optB88-vdW and RPBE. The precursor's carbon has no sink in the model's main runs, so any that stays shuts the face, and limits the growth by assumption. A lack of deposition by the precursor alone, or a window's upper end, is therefore no sign that it's stable. In the other limit, if its carbon can also become graphite with no barrier, which may be too easy, the precursor alone first goes on depositing at 350 °C in rev-vdW-DF2. Only bare C atoms and chains become graphite, so any other fragments can jam the face, and delay that by over 100 K."}, {"member": "Ir(EtCp)(cod)", "note": "No temperature can be given in rev-vdW-DF2, r²SCAN+rVV10, optB88-vdW and RPBE. The precursor's carbon has no sink in the model's main runs, so any that stays shuts the face, and limits the growth by assumption. A lack of deposition by the precursor alone, or a window's upper end, is therefore no sign that it's stable. In the other limit, if its carbon can also become graphite with no barrier, which may be too easy, the precursor alone first goes on depositing at 350 °C in rev-vdW-DF2. Only bare C atoms and chains become graphite, so any other fragments can jam the face, and delay that by over 100 K."}, {"member": "Ir(Me-amd)(CO)2", "note": "With shared crowding, 398 K. The precursor's carbon has no sink in the model's main runs, so any that stays shuts the face, and limits the growth by assumption. A lack of deposition by the precursor alone, or a window's upper end, is therefore no sign that it's stable. In the other limit, if its carbon can also become graphite with no barrier, which may be too easy, the precursor alone first goes on depositing at 175 °C in rev-vdW-DF2. Only bare C atoms and chains become graphite, so any other fragments can jam the face, and delay that by over 100 K. Near or below the simulated amounts of O*, DFT's layers rebuild the face or react, so their saturation is unsure, and a real face may go on reacting.", "rev-vdW-DF2": 523.0, "r²SCAN+rVV10": 548.0, "optB88-vdW": 448.0, "RPBE": 473.0}, {"member": "Ir(MeCp)(chd)", "note": "No temperature can be given in rev-vdW-DF2, r²SCAN+rVV10, optB88-vdW and RPBE. The precursor's carbon has no sink in the model's main runs, so any that stays shuts the face, and limits the growth by assumption. A lack of deposition by the precursor alone, or a window's upper end, is therefore no sign that it's stable. In the other limit, if its carbon can also become graphite with no barrier, which may be too easy, the precursor alone first goes on depositing at 425 °C in rev-vdW-DF2. Only bare C atoms and chains become graphite, so any other fragments can jam the face, and delay that by over 100 K."}, {"member": "Ir(MeCp)(cod)", "note": "No temperature can be given in rev-vdW-DF2, r²SCAN+rVV10, optB88-vdW and RPBE. The precursor's carbon has no sink in the model's main runs, so any that stays shuts the face, and limits the growth by assumption. A lack of deposition by the precursor alone, or a window's upper end, is therefore no sign that it's stable. In the other limit, if its carbon can also become graphite with no barrier, which may be too easy, the precursor alone first goes on depositing at 400 °C in rev-vdW-DF2. Only bare C atoms and chains become graphite, so any other fragments can jam the face, and delay that by over 100 K."}, {"member": "Ir(acac)(CO)2", "note": "No temperature can be given in RPBE. The precursor's carbon has no sink in the model's main runs, so any that stays shuts the face, and limits the growth by assumption. A lack of deposition by the precursor alone, or a window's upper end, is therefore no sign that it's stable. In the other limit, if its carbon can also become graphite with no barrier, which may be too easy, the precursor alone first goes on depositing at 175 °C in rev-vdW-DF2. Only bare C atoms and chains become graphite, so any other fragments can jam the face, and delay that by over 100 K. Near or below the simulated amounts of O*, DFT's layers rebuild the face or react, so their saturation is unsure, and a real face may go on reacting.", "rev-vdW-DF2": 573.0, "r²SCAN+rVV10": 598.0, "optB88-vdW": 573.0}, {"member": "Ir(acac)3", "note": "No temperature can be given in rev-vdW-DF2, r²SCAN+rVV10, optB88-vdW and RPBE. The precursor's carbon has no sink in the model's main runs, so any that stays shuts the face, and limits the growth by assumption. A lack of deposition by the precursor alone, or a window's upper end, is therefore no sign that it's stable. Only bare C atoms and chains become graphite, so any other fragments can jam the face, and delay that by over 100 K. Near or below the simulated amounts of O*, DFT's layers rebuild the face or react, so their saturation is unsure, and a real face may go on reacting."}, {"member": "Ir(cod)Cp", "note": "No temperature can be given in rev-vdW-DF2, r²SCAN+rVV10, optB88-vdW and RPBE. With shared crowding, 923 K. The precursor's carbon has no sink in the model's main runs, so any that stays shuts the face, and limits the growth by assumption. A lack of deposition by the precursor alone, or a window's upper end, is therefore no sign that it's stable. In the other limit, if its carbon can also become graphite with no barrier, which may be too easy, the precursor alone first goes on depositing at 450 °C in rev-vdW-DF2. Only bare C atoms and chains become graphite, so any other fragments can jam the face, and delay that by over 100 K."}, {"member": "Ir(hfac)(CO)2", "note": "No temperature can be given in rev-vdW-DF2, r²SCAN+rVV10, optB88-vdW and RPBE. The precursor's carbon has no sink in the model's main runs, so any that stays shuts the face, and limits the growth by assumption. A lack of deposition by the precursor alone, or a window's upper end, is therefore no sign that it's stable. In the other limit, if its carbon can also become graphite with no barrier, which may be too easy, the precursor alone still stops up to 650 °C in rev-vdW-DF2. Other residues, or fragments that don't reach bare C, can still shut the face, so that is no sign of stability either. Near or below the simulated amounts of O*, DFT's layers rebuild the face or react, so their saturation is unsure, and a real face may go on reacting."}, {"member": "IrCl(CO)3", "note": "The precursor's carbon has no sink in the model's main runs, so any that stays shuts the face, and limits the growth by assumption. A lack of deposition by the precursor alone, or a window's upper end, is therefore no sign that it's stable. Only bare C atoms and chains become graphite, so any other fragments can jam the face, and delay that by over 100 K. IrCl3 (which is assumed to be as volatile as IrI3) leaves as fast as its vapour pressure in the model allows at 525 to 600 °C in rev-vdW-DF2; 575 to 650 °C in r²SCAN+rVV10; 550 to 650 °C in optB88-vdW. That rate is an upper bound, and the pressure can be several powers of ten off, so any etching, onset or end of growth there is unsure. Near or below the simulated amounts of O*, DFT's layers rebuild the face or react, so their saturation is unsure, and a real face may go on reacting.", "rev-vdW-DF2": 473.0, "r²SCAN+rVV10": 523.0, "optB88-vdW": 498.0, "RPBE": 498.0}, {"member": "IrCp(CO)2", "note": "No temperature can be given in rev-vdW-DF2, r²SCAN+rVV10, optB88-vdW and RPBE. As the precursor lands, a ligand already lets go of much of its hold on the metal, so its binding includes that, and its first barriers aren't those of the whole molecule. Whether a search finds such a form is partly chance, and can make similar precursors' binding differ by over 2 eV. The precursor's carbon has no sink in the model's main runs, so any that stays shuts the face, and limits the growth by assumption. A lack of deposition by the precursor alone, or a window's upper end, is therefore no sign that it's stable. In the other limit, if its carbon can also become graphite with no barrier, which may be too easy, the precursor alone first goes on depositing at 450 °C in rev-vdW-DF2. Only bare C atoms and chains become graphite, so any other fragments can jam the face, and delay that by over 100 K. Near or below the simulated amounts of O*, DFT's layers rebuild the face or react, so their saturation is unsure, and a real face may go on reacting."}, {"member": "IrH(CO)4", "note": "With shared crowding, 373 K. The precursor's carbon has no sink in the model's main runs, so any that stays shuts the face, and limits the growth by assumption. A lack of deposition by the precursor alone, or a window's upper end, is therefore no sign that it's stable. In the other limit, if its carbon can also become graphite with no barrier, which may be too easy, the precursor alone first goes on depositing at 75 °C in rev-vdW-DF2. Only bare C atoms and chains become graphite, so any other fragments can jam the face, and delay that by over 100 K. Near or below the simulated amounts of O*, DFT's layers rebuild the face or react, so their saturation is unsure, and a real face may go on reacting.", "rev-vdW-DF2": 348.0, "r²SCAN+rVV10": 373.0, "optB88-vdW": 348.0, "RPBE": 348.0}, {"member": "IrH(PF3)4", "note": "None up to 923 K in rev-vdW-DF2 and RPBE.", "r²SCAN+rVV10": 373.0, "optB88-vdW": 448.0}], "agreement": {"margin": 25.0, "all methods but RPBE": {"on_each_member's_sign": {"agree": 10, "disagree": 0}, "on_each_pair's_order": {"agree": 33, "disagree": 2, "too_close_to_tell": 9}}, "all methods": {"on_each_member's_sign": {"agree": 10, "disagree": 0}, "on_each_pair's_order": {"agree": 31, "disagree": 2, "too_close_to_tell": 11}}, "rev-vdW-DF2 against optB88-vdW": {"on_each_member's_sign": {"agree": 9, "disagree": 0}, "on_each_pair's_order": {"agree": 31, "disagree": 1, "too_close_to_tell": 4}, "mean_difference": 16.7, "mean_absolute_difference_as_percent_of_the_mean_size": 4.2, "mean_absolute_difference_in_changes_between_members_as_percent_of_their_mean_size": 18.9}, "r²SCAN+rVV10 against optB88-vdW": {"on_each_member's_sign": {"agree": 9, "disagree": 0}, "on_each_pair's_order": {"agree": 27, "disagree": 1, "too_close_to_tell": 8}, "mean_difference": 13.9, "mean_absolute_difference_as_percent_of_the_mean_size": 8.9, "mean_absolute_difference_in_changes_between_members_as_percent_of_their_mean_size": 32.3}, "RPBE against optB88-vdW": {"on_each_member's_sign": {"agree": 5, "disagree": 0}, "on_each_pair's_order": {"agree": 4, "disagree": 0, "too_close_to_tell": 6}, "mean_difference": 55.0, "mean_absolute_difference_as_percent_of_the_mean_size": 13.0, "mean_absolute_difference_in_changes_between_members_as_percent_of_their_mean_size": 88.2}}}, {"quantity": "the lowest temperature at which one dose of the precursor by itself leaves a C atom a nm² in broken ligands, in K", "methods_and_checks": ["Our own mean-field simulations of thermal ALD on one face of the film, every 25 °C from 50 to 650 °C, with rate constants from plane-wave DFT: rev-vdW-DF2's structures and vibrations, and each functional's single points. Doses are 10 Pa of the precursor for 2 s and 100 Pa of each co-reactant for 10 s. optB88-vdW is close kin to rev-vdW-DF2, and RPBE has no dispersion, which can give a molecule a false barrier to landing. The model has only the film's own surface and buries free carbon only where a quantity says so, so it can miss the decomposition that ends a real window. It assumes that by-products never return, so that an uphill cycle can run, that a dose of Si or B limits itself, and that just one layer of a compound film can react in a cycle, and mixes freely. It also assumes that H and a co-reactant's own species don't crowd the precursor's, though in DFT's layers they do. Many windows rest on that, so a note gives rev-vdW-DF2's value with shared crowding where it differs. Each cycle has its own list of steps, whose choice can change a carbon-bearing precursor's growth hundreds of times, and decide whether there is any. A full layer can jam, since a step's products need their whole size in it, which can give a false lack of growth. Growth counts as the film's where it's near its composition, the precursor doesn't go on depositing with its residues, and no one foreign solid stays favoured, with over one atom a nm² of its foreign elements on the face, through all the doses (in unlimited growth, the precursor's) of the last cycle, or of most of the last ones where they swing. One usually is after some dose, so a real film may be impure. Growth doesn't count as self-limited where a longer dose of the precursor, or of a co-reactant with Al or Zn, was found to raise the deposit steeply, to several layers. All four functionals put every checked deposition from a halide, a carbonyl or RuO4 too far uphill, by about half of its enthalpy's mean size, so a lack of growth, or etching, may be false even where they agree. This model missed our pass mark against published processes (70% of each outcome right, and temperatures within 50 K, better than guessing their median and 75% in order). So did an earlier version, whose cases guided its changes. It ran at its own doses, on flat faces, and is fitted to no case, but wasn't built blind to any. Growth counted, self-limited or not, at any temperature that the paper tried, unless one foreign solid stayed favoured. The figures are rev-vdW-DF2's. Its new cases are too few for a pass. Of 6 processes that grew the metal, it grew it in 3, but all of those are just old cases with one more dose. In 6 that grew an oxide or a nitride, it grew no metal, but nothing else either. For 7 precursors, its temperatures of decomposition were a mean 219 K from the published ones (42% of the absolute temperature; +162 K with its sign), or 120 K (23%; +40 K) if their carbon can become graphite, against 85 K for guessing their median. Many of the published ones are only upper bounds, and one is disputed. On the old cases, which are no test of the changes, it grew the metal in 19 of the 24 that did (RPBE in 4, and rev-vdW-DF2 in 2 if every adsorbate crowds every other), and wrongly in 3 of the 11 that didn't. It was off by 78 K (16%; +58 K) in 18 lowest reported temperatures of growth, against 47 K for guessing, and by 267 K (50%; +255 K) in 8 of decomposition, or 126 K (24%; +37 K) with graphite, against 86 K. Temperatures outside 50 to 650 °C count as those ends, and without graphite 9 of the 15 precursors didn't decompose below 650 °C. Most of the processes that grew the metal burn the ligands of Ru, Rh or Ir, and none confirms the model's growth from a chloride, or of a silicide or an aluminide. The model also missed our pass mark on published processes for Co, Cu, Ni, Pt, W and four nitrides, with no silicide or aluminide among them. They were listed beforehand, but the model was then changed after runs on closely related cycles, and a few weren't calculated. In rev-vdW-DF2 it grew the metal in 13 of 15 that did (7 if every adsorbate crowds every other, and 4 in RPBE), though two of those were only a Cu precursor's own decomposition. The count stayed at 13 until more of nitrogen's steps were added, which made it 14, but that came after these results had been seen, so the gain is no test. It grew the metal in just 2 of 12 more that had been set aside as poorer tests. It grew a conducting nitride in 2 of 10 that did, and only from 450 °C. Of 28 that gave an oxide, another nitride or nothing, it wrongly grew the conductor in 11 (4 with that crowding), and nothing in 14. With O₂ or O₃ as the only co-reactant, all 12 processes of Co, Cu, Ni and W really gave oxides, but it gave the metal in 7. It was off by a mean 122 K (23% of the absolute temperature; +89 K with its sign) in 11 lowest reported temperatures of growth, most of all on the nitrides, against 79 K for guessing their median. In 11 temperatures of decomposition, many only bounds and none on Cu or Ni, it was off by 264 K (51%; +264 K), or 135 K (26%; +84 K) with graphite, against 66 K. Those figures count as 650 °C the 2 that didn't grow below that, and the 7 that didn't decompose (1 with graphite)."], "members": [{"member": "Ir(C2H4)2(acac)", "note": "None up to 923 K in RPBE. Perhaps lower in rev-vdW-DF2, r²SCAN+rVV10 and optB88-vdW. The precursor's carbon has no sink in the model's main runs, so any that stays shuts the face, and limits the growth by assumption. A lack of deposition by the precursor alone, or a window's upper end, is therefore no sign that it's stable. Only bare C atoms and chains become graphite, so any other fragments can jam the face, and delay that by over 100 K. Near or below the simulated amounts of O*, DFT's layers rebuild the face or react, so their saturation is unsure, and a real face may go on reacting."}, {"member": "Ir(C2H4)2Cp", "note": "None up to 923 K in RPBE. Perhaps lower in rev-vdW-DF2, r²SCAN+rVV10 and optB88-vdW. The precursor's carbon has no sink in the model's main runs, so any that stays shuts the face, and limits the growth by assumption. A lack of deposition by the precursor alone, or a window's upper end, is therefore no sign that it's stable. In the other limit, if its carbon can also become graphite with no barrier, which may be too easy, the precursor alone first goes on depositing at 400 °C in rev-vdW-DF2. Only bare C atoms and chains become graphite, so any other fragments can jam the face, and delay that by over 100 K."}, {"member": "Ir(CH2CHCH2)(CO)3", "note": "Perhaps lower in rev-vdW-DF2, r²SCAN+rVV10 and optB88-vdW. With shared crowding, 398 K. The precursor's carbon has no sink in the model's main runs, so any that stays shuts the face, and limits the growth by assumption. A lack of deposition by the precursor alone, or a window's upper end, is therefore no sign that it's stable. In the other limit, if its carbon can also become graphite with no barrier, which may be too easy, the precursor alone first goes on depositing at 75 °C in rev-vdW-DF2. Only bare C atoms and chains become graphite, so any other fragments can jam the face, and delay that by over 100 K. Near or below the simulated amounts of O*, DFT's layers rebuild the face or react, so their saturation is unsure, and a real face may go on reacting.", "RPBE": 498.0}, {"member": "Ir(CH2CHCH2)3", "note": "None up to 923 K in RPBE. Perhaps lower in rev-vdW-DF2, r²SCAN+rVV10 and optB88-vdW. As the precursor lands, a ligand already lets go of much of its hold on the metal, so its binding includes that, and its first barriers aren't those of the whole molecule. Whether a search finds such a form is partly chance, and can make similar precursors' binding differ by over 2 eV. The precursor's carbon has no sink in the model's main runs, so any that stays shuts the face, and limits the growth by assumption. A lack of deposition by the precursor alone, or a window's upper end, is therefore no sign that it's stable. Only bare C atoms and chains become graphite, so any other fragments can jam the face, and delay that by over 100 K."}, {"member": "Ir(CH2CHCHCH2)Cp", "note": "None up to 923 K in RPBE. Perhaps lower in rev-vdW-DF2, r²SCAN+rVV10 and optB88-vdW. The precursor's carbon has no sink in the model's main runs, so any that stays shuts the face, and limits the growth by assumption. A lack of deposition by the precursor alone, or a window's upper end, is therefore no sign that it's stable. In the other limit, if its carbon can also become graphite with no barrier, which may be too easy, the precursor alone first goes on depositing at 475 °C in rev-vdW-DF2. Only bare C atoms and chains become graphite, so any other fragments can jam the face, and delay that by over 100 K."}, {"member": "Ir(EtCp)(CO)2", "note": "Perhaps lower in rev-vdW-DF2, r²SCAN+rVV10 and optB88-vdW. At 600 °C in r²SCAN+rVV10 the deposit rises in step with the precursor's dose, though the precursor alone deposits almost nothing. That run has only the shared steps, and may crowd the precursor's own O, N or Si differently, so either result may be false. As the precursor lands, a ligand already lets go of much of its hold on the metal, so its binding includes that, and its first barriers aren't those of the whole molecule. Whether a search finds such a form is partly chance, and can make similar precursors' binding differ by over 2 eV. The precursor's carbon has no sink in the model's main runs, so any that stays shuts the face, and limits the growth by assumption. A lack of deposition by the precursor alone, or a window's upper end, is therefore no sign that it's stable. Only bare C atoms and chains become graphite, so any other fragments can jam the face, and delay that by over 100 K. Near or below the simulated amounts of O*, DFT's layers rebuild the face or react, so their saturation is unsure, and a real face may go on reacting.", "RPBE": 523.0}, {"member": "Ir(EtCp)(chd)", "note": "None up to 923 K in RPBE. Perhaps lower in rev-vdW-DF2, r²SCAN+rVV10 and optB88-vdW. The precursor's carbon has no sink in the model's main runs, so any that stays shuts the face, and limits the growth by assumption. A lack of deposition by the precursor alone, or a window's upper end, is therefore no sign that it's stable. In the other limit, if its carbon can also become graphite with no barrier, which may be too easy, the precursor alone first goes on depositing at 350 °C in rev-vdW-DF2. Only bare C atoms and chains become graphite, so any other fragments can jam the face, and delay that by over 100 K."}, {"member": "Ir(EtCp)(cod)", "note": "None up to 923 K in RPBE. Perhaps lower in rev-vdW-DF2, r²SCAN+rVV10 and optB88-vdW. The precursor's carbon has no sink in the model's main runs, so any that stays shuts the face, and limits the growth by assumption. A lack of deposition by the precursor alone, or a window's upper end, is therefore no sign that it's stable. In the other limit, if its carbon can also become graphite with no barrier, which may be too easy, the precursor alone first goes on depositing at 350 °C in rev-vdW-DF2. Only bare C atoms and chains become graphite, so any other fragments can jam the face, and delay that by over 100 K."}, {"member": "Ir(Me-amd)(CO)2", "note": "Perhaps lower in rev-vdW-DF2, r²SCAN+rVV10 and optB88-vdW. The precursor's carbon has no sink in the model's main runs, so any that stays shuts the face, and limits the growth by assumption. A lack of deposition by the precursor alone, or a window's upper end, is therefore no sign that it's stable. In the other limit, if its carbon can also become graphite with no barrier, which may be too easy, the precursor alone first goes on depositing at 175 °C in rev-vdW-DF2. Only bare C atoms and chains become graphite, so any other fragments can jam the face, and delay that by over 100 K. Near or below the simulated amounts of O*, DFT's layers rebuild the face or react, so their saturation is unsure, and a real face may go on reacting.", "RPBE": 448.0}, {"member": "Ir(MeCp)(chd)", "note": "None up to 923 K in RPBE. Perhaps lower in rev-vdW-DF2, r²SCAN+rVV10 and optB88-vdW. The precursor's carbon has no sink in the model's main runs, so any that stays shuts the face, and limits the growth by assumption. A lack of deposition by the precursor alone, or a window's upper end, is therefore no sign that it's stable. In the other limit, if its carbon can also become graphite with no barrier, which may be too easy, the precursor alone first goes on depositing at 425 °C in rev-vdW-DF2. Only bare C atoms and chains become graphite, so any other fragments can jam the face, and delay that by over 100 K."}, {"member": "Ir(MeCp)(cod)", "note": "None up to 923 K in RPBE. Perhaps lower in rev-vdW-DF2, r²SCAN+rVV10 and optB88-vdW. The precursor's carbon has no sink in the model's main runs, so any that stays shuts the face, and limits the growth by assumption. A lack of deposition by the precursor alone, or a window's upper end, is therefore no sign that it's stable. In the other limit, if its carbon can also become graphite with no barrier, which may be too easy, the precursor alone first goes on depositing at 400 °C in rev-vdW-DF2. Only bare C atoms and chains become graphite, so any other fragments can jam the face, and delay that by over 100 K."}, {"member": "Ir(acac)(CO)2", "note": "None up to 923 K in RPBE. Perhaps lower in rev-vdW-DF2, r²SCAN+rVV10 and optB88-vdW. The precursor's carbon has no sink in the model's main runs, so any that stays shuts the face, and limits the growth by assumption. A lack of deposition by the precursor alone, or a window's upper end, is therefore no sign that it's stable. In the other limit, if its carbon can also become graphite with no barrier, which may be too easy, the precursor alone first goes on depositing at 175 °C in rev-vdW-DF2. Only bare C atoms and chains become graphite, so any other fragments can jam the face, and delay that by over 100 K. Near or below the simulated amounts of O*, DFT's layers rebuild the face or react, so their saturation is unsure, and a real face may go on reacting."}, {"member": "Ir(acac)3", "note": "None up to 923 K in RPBE. Perhaps lower in rev-vdW-DF2, r²SCAN+rVV10 and optB88-vdW. The precursor's carbon has no sink in the model's main runs, so any that stays shuts the face, and limits the growth by assumption. A lack of deposition by the precursor alone, or a window's upper end, is therefore no sign that it's stable. Only bare C atoms and chains become graphite, so any other fragments can jam the face, and delay that by over 100 K. Near or below the simulated amounts of O*, DFT's layers rebuild the face or react, so their saturation is unsure, and a real face may go on reacting."}, {"member": "Ir(cod)Cp", "note": "None up to 923 K in RPBE. Perhaps lower in rev-vdW-DF2, r²SCAN+rVV10 and optB88-vdW. The precursor's carbon has no sink in the model's main runs, so any that stays shuts the face, and limits the growth by assumption. A lack of deposition by the precursor alone, or a window's upper end, is therefore no sign that it's stable. In the other limit, if its carbon can also become graphite with no barrier, which may be too easy, the precursor alone first goes on depositing at 450 °C in rev-vdW-DF2. Only bare C atoms and chains become graphite, so any other fragments can jam the face, and delay that by over 100 K."}, {"member": "Ir(hfac)(CO)2", "note": "None up to 923 K in RPBE. Perhaps lower in rev-vdW-DF2, r²SCAN+rVV10 and optB88-vdW. The precursor's carbon has no sink in the model's main runs, so any that stays shuts the face, and limits the growth by assumption. A lack of deposition by the precursor alone, or a window's upper end, is therefore no sign that it's stable. In the other limit, if its carbon can also become graphite with no barrier, which may be too easy, the precursor alone still stops up to 650 °C in rev-vdW-DF2. Other residues, or fragments that don't reach bare C, can still shut the face, so that is no sign of stability either. Near or below the simulated amounts of O*, DFT's layers rebuild the face or react, so their saturation is unsure, and a real face may go on reacting."}, {"member": "IrCl(CO)3", "note": "None up to 923 K in rev-vdW-DF2, r²SCAN+rVV10, optB88-vdW and RPBE. The precursor's carbon has no sink in the model's main runs, so any that stays shuts the face, and limits the growth by assumption. A lack of deposition by the precursor alone, or a window's upper end, is therefore no sign that it's stable. Only bare C atoms and chains become graphite, so any other fragments can jam the face, and delay that by over 100 K. IrCl3 (which is assumed to be as volatile as IrI3) leaves as fast as its vapour pressure in the model allows at 525 to 600 °C in rev-vdW-DF2; 575 to 650 °C in r²SCAN+rVV10; 550 to 650 °C in optB88-vdW. That rate is an upper bound, and the pressure can be several powers of ten off, so any etching, onset or end of growth there is unsure. Near or below the simulated amounts of O*, DFT's layers rebuild the face or react, so their saturation is unsure, and a real face may go on reacting."}, {"member": "IrCp(CO)2", "note": "Perhaps lower in rev-vdW-DF2, r²SCAN+rVV10 and optB88-vdW. With shared crowding, 373 K. As the precursor lands, a ligand already lets go of much of its hold on the metal, so its binding includes that, and its first barriers aren't those of the whole molecule. Whether a search finds such a form is partly chance, and can make similar precursors' binding differ by over 2 eV. The precursor's carbon has no sink in the model's main runs, so any that stays shuts the face, and limits the growth by assumption. A lack of deposition by the precursor alone, or a window's upper end, is therefore no sign that it's stable. In the other limit, if its carbon can also become graphite with no barrier, which may be too easy, the precursor alone first goes on depositing at 450 °C in rev-vdW-DF2. Only bare C atoms and chains become graphite, so any other fragments can jam the face, and delay that by over 100 K. Near or below the simulated amounts of O*, DFT's layers rebuild the face or react, so their saturation is unsure, and a real face may go on reacting.", "RPBE": 598.0}, {"member": "IrH(CO)4", "note": "None up to 923 K in rev-vdW-DF2, r²SCAN+rVV10, optB88-vdW and RPBE. The precursor's carbon has no sink in the model's main runs, so any that stays shuts the face, and limits the growth by assumption. A lack of deposition by the precursor alone, or a window's upper end, is therefore no sign that it's stable. In the other limit, if its carbon can also become graphite with no barrier, which may be too easy, the precursor alone first goes on depositing at 75 °C in rev-vdW-DF2. Only bare C atoms and chains become graphite, so any other fragments can jam the face, and delay that by over 100 K. Near or below the simulated amounts of O*, DFT's layers rebuild the face or react, so their saturation is unsure, and a real face may go on reacting."}]}, {"quantity": "the lowest temperature at which the precursor by itself goes on depositing if its carbon can also become graphite with no barrier, in K", "methods_and_checks": ["Our own mean-field simulations of thermal ALD on one face of the film, every 25 °C from 50 to 650 °C, with rate constants from plane-wave DFT: rev-vdW-DF2's structures and vibrations, and each functional's single points. Doses are 10 Pa of the precursor for 2 s and 100 Pa of each co-reactant for 10 s. optB88-vdW is close kin to rev-vdW-DF2, and RPBE has no dispersion, which can give a molecule a false barrier to landing. The model has only the film's own surface and buries free carbon only where a quantity says so, so it can miss the decomposition that ends a real window. It assumes that by-products never return, so that an uphill cycle can run, that a dose of Si or B limits itself, and that just one layer of a compound film can react in a cycle, and mixes freely. It also assumes that H and a co-reactant's own species don't crowd the precursor's, though in DFT's layers they do. Many windows rest on that, so a note gives rev-vdW-DF2's value with shared crowding where it differs. Each cycle has its own list of steps, whose choice can change a carbon-bearing precursor's growth hundreds of times, and decide whether there is any. A full layer can jam, since a step's products need their whole size in it, which can give a false lack of growth. Growth counts as the film's where it's near its composition, the precursor doesn't go on depositing with its residues, and no one foreign solid stays favoured, with over one atom a nm² of its foreign elements on the face, through all the doses (in unlimited growth, the precursor's) of the last cycle, or of most of the last ones where they swing. One usually is after some dose, so a real film may be impure. Growth doesn't count as self-limited where a longer dose of the precursor, or of a co-reactant with Al or Zn, was found to raise the deposit steeply, to several layers. All four functionals put every checked deposition from a halide, a carbonyl or RuO4 too far uphill, by about half of its enthalpy's mean size, so a lack of growth, or etching, may be false even where they agree. This model missed our pass mark against published processes (70% of each outcome right, and temperatures within 50 K, better than guessing their median and 75% in order). So did an earlier version, whose cases guided its changes. It ran at its own doses, on flat faces, and is fitted to no case, but wasn't built blind to any. Growth counted, self-limited or not, at any temperature that the paper tried, unless one foreign solid stayed favoured. The figures are rev-vdW-DF2's. Its new cases are too few for a pass. Of 6 processes that grew the metal, it grew it in 3, but all of those are just old cases with one more dose. In 6 that grew an oxide or a nitride, it grew no metal, but nothing else either. For 7 precursors, its temperatures of decomposition were a mean 219 K from the published ones (42% of the absolute temperature; +162 K with its sign), or 120 K (23%; +40 K) if their carbon can become graphite, against 85 K for guessing their median. Many of the published ones are only upper bounds, and one is disputed. On the old cases, which are no test of the changes, it grew the metal in 19 of the 24 that did (RPBE in 4, and rev-vdW-DF2 in 2 if every adsorbate crowds every other), and wrongly in 3 of the 11 that didn't. It was off by 78 K (16%; +58 K) in 18 lowest reported temperatures of growth, against 47 K for guessing, and by 267 K (50%; +255 K) in 8 of decomposition, or 126 K (24%; +37 K) with graphite, against 86 K. Temperatures outside 50 to 650 °C count as those ends, and without graphite 9 of the 15 precursors didn't decompose below 650 °C. Most of the processes that grew the metal burn the ligands of Ru, Rh or Ir, and none confirms the model's growth from a chloride, or of a silicide or an aluminide. The model also missed our pass mark on published processes for Co, Cu, Ni, Pt, W and four nitrides, with no silicide or aluminide among them. They were listed beforehand, but the model was then changed after runs on closely related cycles, and a few weren't calculated. In rev-vdW-DF2 it grew the metal in 13 of 15 that did (7 if every adsorbate crowds every other, and 4 in RPBE), though two of those were only a Cu precursor's own decomposition. The count stayed at 13 until more of nitrogen's steps were added, which made it 14, but that came after these results had been seen, so the gain is no test. It grew the metal in just 2 of 12 more that had been set aside as poorer tests. It grew a conducting nitride in 2 of 10 that did, and only from 450 °C. Of 28 that gave an oxide, another nitride or nothing, it wrongly grew the conductor in 11 (4 with that crowding), and nothing in 14. With O₂ or O₃ as the only co-reactant, all 12 processes of Co, Cu, Ni and W really gave oxides, but it gave the metal in 7. It was off by a mean 122 K (23% of the absolute temperature; +89 K with its sign) in 11 lowest reported temperatures of growth, most of all on the nitrides, against 79 K for guessing their median. In 11 temperatures of decomposition, many only bounds and none on Cu or Ni, it was off by 264 K (51%; +264 K), or 135 K (26%; +84 K) with graphite, against 66 K. Those figures count as 650 °C the 2 that didn't grow below that, and the 7 that didn't decompose (1 with graphite)."], "members": [{"member": "Ir(C2H4)2(acac)", "note": "No temperature can be given in RPBE. With shared crowding, 448 K. The precursor's carbon has no sink in the model's main runs, so any that stays shuts the face, and limits the growth by assumption. A lack of deposition by the precursor alone, or a window's upper end, is therefore no sign that it's stable. Only bare C atoms and chains become graphite, so any other fragments can jam the face, and delay that by over 100 K. Near or below the simulated amounts of O*, DFT's layers rebuild the face or react, so their saturation is unsure, and a real face may go on reacting.", "rev-vdW-DF2": 423.0, "r²SCAN+rVV10": 473.0, "optB88-vdW": 423.0}, {"member": "Ir(C2H4)2Cp", "note": "No temperature can be given in RPBE. The precursor's carbon has no sink in the model's main runs, so any that stays shuts the face, and limits the growth by assumption. A lack of deposition by the precursor alone, or a window's upper end, is therefore no sign that it's stable. In the other limit, if its carbon can also become graphite with no barrier, which may be too easy, the precursor alone first goes on depositing at 400 °C in rev-vdW-DF2. Only bare C atoms and chains become graphite, so any other fragments can jam the face, and delay that by over 100 K.", "rev-vdW-DF2": 673.0, "r²SCAN+rVV10": 698.0, "optB88-vdW": 673.0}, {"member": "Ir(CH2CHCH2)(CO)3", "note": "With shared crowding, 373 K. The precursor's carbon has no sink in the model's main runs, so any that stays shuts the face, and limits the growth by assumption. A lack of deposition by the precursor alone, or a window's upper end, is therefore no sign that it's stable. In the other limit, if its carbon can also become graphite with no barrier, which may be too easy, the precursor alone first goes on depositing at 75 °C in rev-vdW-DF2. Only bare C atoms and chains become graphite, so any other fragments can jam the face, and delay that by over 100 K. Near or below the simulated amounts of O*, DFT's layers rebuild the face or react, so their saturation is unsure, and a real face may go on reacting.", "rev-vdW-DF2": 348.0, "r²SCAN+rVV10": 373.0, "optB88-vdW": 348.0, "RPBE": 473.0}, {"member": "Ir(CH2CHCH2)3", "note": "No temperature can be given in RPBE. As the precursor lands, a ligand already lets go of much of its hold on the metal, so its binding includes that, and its first barriers aren't those of the whole molecule. Whether a search finds such a form is partly chance, and can make similar precursors' binding differ by over 2 eV. The precursor's carbon has no sink in the model's main runs, so any that stays shuts the face, and limits the growth by assumption. A lack of deposition by the precursor alone, or a window's upper end, is therefore no sign that it's stable. Only bare C atoms and chains become graphite, so any other fragments can jam the face, and delay that by over 100 K.", "rev-vdW-DF2": 473.0, "r²SCAN+rVV10": 523.0, "optB88-vdW": 473.0}, {"member": "Ir(CH2CHCHCH2)Cp", "note": "No temperature can be given in RPBE. With shared crowding, 723 K. The precursor's carbon has no sink in the model's main runs, so any that stays shuts the face, and limits the growth by assumption. A lack of deposition by the precursor alone, or a window's upper end, is therefore no sign that it's stable. In the other limit, if its carbon can also become graphite with no barrier, which may be too easy, the precursor alone first goes on depositing at 475 °C in rev-vdW-DF2. Only bare C atoms and chains become graphite, so any other fragments can jam the face, and delay that by over 100 K.", "rev-vdW-DF2": 748.0, "r²SCAN+rVV10": 773.0, "optB88-vdW": 748.0}, {"member": "Ir(EtCp)(CO)2", "note": "With shared crowding, 373 K. At 600 °C in r²SCAN+rVV10 the deposit rises in step with the precursor's dose, though the precursor alone deposits almost nothing. That run has only the shared steps, and may crowd the precursor's own O, N or Si differently, so either result may be false. As the precursor lands, a ligand already lets go of much of its hold on the metal, so its binding includes that, and its first barriers aren't those of the whole molecule. Whether a search finds such a form is partly chance, and can make similar precursors' binding differ by over 2 eV. The precursor's carbon has no sink in the model's main runs, so any that stays shuts the face, and limits the growth by assumption. A lack of deposition by the precursor alone, or a window's upper end, is therefore no sign that it's stable. Only bare C atoms and chains become graphite, so any other fragments can jam the face, and delay that by over 100 K. Near or below the simulated amounts of O*, DFT's layers rebuild the face or react, so their saturation is unsure, and a real face may go on reacting.", "rev-vdW-DF2": 498.0, "r²SCAN+rVV10": 573.0, "optB88-vdW": 473.0, "RPBE": 598.0}, {"member": "Ir(EtCp)(chd)", "note": "No temperature can be given in RPBE. The precursor's carbon has no sink in the model's main runs, so any that stays shuts the face, and limits the growth by assumption. A lack of deposition by the precursor alone, or a window's upper end, is therefore no sign that it's stable. In the other limit, if its carbon can also become graphite with no barrier, which may be too easy, the precursor alone first goes on depositing at 350 °C in rev-vdW-DF2. Only bare C atoms and chains become graphite, so any other fragments can jam the face, and delay that by over 100 K.", "rev-vdW-DF2": 623.0, "r²SCAN+rVV10": 673.0, "optB88-vdW": 623.0}, {"member": "Ir(EtCp)(cod)", "note": "No temperature can be given in RPBE. The precursor's carbon has no sink in the model's main runs, so any that stays shuts the face, and limits the growth by assumption. A lack of deposition by the precursor alone, or a window's upper end, is therefore no sign that it's stable. In the other limit, if its carbon can also become graphite with no barrier, which may be too easy, the precursor alone first goes on depositing at 350 °C in rev-vdW-DF2. Only bare C atoms and chains become graphite, so any other fragments can jam the face, and delay that by over 100 K.", "rev-vdW-DF2": 623.0, "r²SCAN+rVV10": 698.0, "optB88-vdW": 623.0}, {"member": "Ir(Me-amd)(CO)2", "note": "With shared crowding, 398 K. The precursor's carbon has no sink in the model's main runs, so any that stays shuts the face, and limits the growth by assumption. A lack of deposition by the precursor alone, or a window's upper end, is therefore no sign that it's stable. In the other limit, if its carbon can also become graphite with no barrier, which may be too easy, the precursor alone first goes on depositing at 175 °C in rev-vdW-DF2. Only bare C atoms and chains become graphite, so any other fragments can jam the face, and delay that by over 100 K. Near or below the simulated amounts of O*, DFT's layers rebuild the face or react, so their saturation is unsure, and a real face may go on reacting.", "rev-vdW-DF2": 448.0, "r²SCAN+rVV10": 498.0, "optB88-vdW": 448.0, "RPBE": 473.0}, {"member": "Ir(MeCp)(chd)", "note": "No temperature can be given in RPBE. With shared crowding, 673 K. The precursor's carbon has no sink in the model's main runs, so any that stays shuts the face, and limits the growth by assumption. A lack of deposition by the precursor alone, or a window's upper end, is therefore no sign that it's stable. In the other limit, if its carbon can also become graphite with no barrier, which may be too easy, the precursor alone first goes on depositing at 425 °C in rev-vdW-DF2. Only bare C atoms and chains become graphite, so any other fragments can jam the face, and delay that by over 100 K.", "rev-vdW-DF2": 698.0, "r²SCAN+rVV10": 748.0, "optB88-vdW": 673.0}, {"member": "Ir(MeCp)(cod)", "note": "No temperature can be given in RPBE. With shared crowding, 648 K. The precursor's carbon has no sink in the model's main runs, so any that stays shuts the face, and limits the growth by assumption. A lack of deposition by the precursor alone, or a window's upper end, is therefore no sign that it's stable. In the other limit, if its carbon can also become graphite with no barrier, which may be too easy, the precursor alone first goes on depositing at 400 °C in rev-vdW-DF2. Only bare C atoms and chains become graphite, so any other fragments can jam the face, and delay that by over 100 K.", "rev-vdW-DF2": 673.0, "r²SCAN+rVV10": 673.0, "optB88-vdW": 773.0}, {"member": "Ir(acac)(CO)2", "note": "The precursor's carbon has no sink in the model's main runs, so any that stays shuts the face, and limits the growth by assumption. A lack of deposition by the precursor alone, or a window's upper end, is therefore no sign that it's stable. In the other limit, if its carbon can also become graphite with no barrier, which may be too easy, the precursor alone first goes on depositing at 175 °C in rev-vdW-DF2. Only bare C atoms and chains become graphite, so any other fragments can jam the face, and delay that by over 100 K. Near or below the simulated amounts of O*, DFT's layers rebuild the face or react, so their saturation is unsure, and a real face may go on reacting.", "rev-vdW-DF2": 448.0, "r²SCAN+rVV10": 473.0, "optB88-vdW": 448.0, "RPBE": 523.0}, {"member": "Ir(acac)3", "note": "No temperature can be given in RPBE. The precursor's carbon has no sink in the model's main runs, so any that stays shuts the face, and limits the growth by assumption. A lack of deposition by the precursor alone, or a window's upper end, is therefore no sign that it's stable. Only bare C atoms and chains become graphite, so any other fragments can jam the face, and delay that by over 100 K. Near or below the simulated amounts of O*, DFT's layers rebuild the face or react, so their saturation is unsure, and a real face may go on reacting.", "rev-vdW-DF2": 498.0, "r²SCAN+rVV10": 548.0, "optB88-vdW": 498.0}, {"member": "Ir(cod)Cp", "note": "No temperature can be given in RPBE. With shared crowding, 698 K. The precursor's carbon has no sink in the model's main runs, so any that stays shuts the face, and limits the growth by assumption. A lack of deposition by the precursor alone, or a window's upper end, is therefore no sign that it's stable. In the other limit, if its carbon can also become graphite with no barrier, which may be too easy, the precursor alone first goes on depositing at 450 °C in rev-vdW-DF2. Only bare C atoms and chains become graphite, so any other fragments can jam the face, and delay that by over 100 K.", "rev-vdW-DF2": 723.0, "r²SCAN+rVV10": 773.0, "optB88-vdW": 748.0}, {"member": "Ir(hfac)(CO)2", "note": "No temperature can be given in rev-vdW-DF2, r²SCAN+rVV10, optB88-vdW and RPBE. The precursor's carbon has no sink in the model's main runs, so any that stays shuts the face, and limits the growth by assumption. A lack of deposition by the precursor alone, or a window's upper end, is therefore no sign that it's stable. In the other limit, if its carbon can also become graphite with no barrier, which may be too easy, the precursor alone still stops up to 650 °C in rev-vdW-DF2. Other residues, or fragments that don't reach bare C, can still shut the face, so that is no sign of stability either. Near or below the simulated amounts of O*, DFT's layers rebuild the face or react, so their saturation is unsure, and a real face may go on reacting."}, {"member": "IrCl(CO)3", "note": "The precursor's carbon has no sink in the model's main runs, so any that stays shuts the face, and limits the growth by assumption. A lack of deposition by the precursor alone, or a window's upper end, is therefore no sign that it's stable. Only bare C atoms and chains become graphite, so any other fragments can jam the face, and delay that by over 100 K. IrCl3 (which is assumed to be as volatile as IrI3) leaves as fast as its vapour pressure in the model allows at 525 to 600 °C in rev-vdW-DF2; 575 to 650 °C in r²SCAN+rVV10; 550 to 650 °C in optB88-vdW. That rate is an upper bound, and the pressure can be several powers of ten off, so any etching, onset or end of growth there is unsure. Near or below the simulated amounts of O*, DFT's layers rebuild the face or react, so their saturation is unsure, and a real face may go on reacting.", "rev-vdW-DF2": 473.0, "r²SCAN+rVV10": 523.0, "optB88-vdW": 498.0, "RPBE": 498.0}, {"member": "IrCp(CO)2", "note": "As the precursor lands, a ligand already lets go of much of its hold on the metal, so its binding includes that, and its first barriers aren't those of the whole molecule. Whether a search finds such a form is partly chance, and can make similar precursors' binding differ by over 2 eV. The precursor's carbon has no sink in the model's main runs, so any that stays shuts the face, and limits the growth by assumption. A lack of deposition by the precursor alone, or a window's upper end, is therefore no sign that it's stable. In the other limit, if its carbon can also become graphite with no barrier, which may be too easy, the precursor alone first goes on depositing at 450 °C in rev-vdW-DF2. Only bare C atoms and chains become graphite, so any other fragments can jam the face, and delay that by over 100 K. Near or below the simulated amounts of O*, DFT's layers rebuild the face or react, so their saturation is unsure, and a real face may go on reacting.", "rev-vdW-DF2": 723.0, "r²SCAN+rVV10": 748.0, "optB88-vdW": 723.0, "RPBE": 673.0}, {"member": "IrH(CO)4", "note": "With shared crowding, 373 K. The precursor's carbon has no sink in the model's main runs, so any that stays shuts the face, and limits the growth by assumption. A lack of deposition by the precursor alone, or a window's upper end, is therefore no sign that it's stable. In the other limit, if its carbon can also become graphite with no barrier, which may be too easy, the precursor alone first goes on depositing at 75 °C in rev-vdW-DF2. Only bare C atoms and chains become graphite, so any other fragments can jam the face, and delay that by over 100 K. Near or below the simulated amounts of O*, DFT's layers rebuild the face or react, so their saturation is unsure, and a real face may go on reacting.", "rev-vdW-DF2": 348.0, "r²SCAN+rVV10": 373.0, "optB88-vdW": 348.0, "RPBE": 348.0}], "agreement": {"margin": 25.0, "all methods but RPBE": {"on_each_member's_sign": {"agree": 17, "disagree": 0}, "on_each_pair's_order": {"agree": 103, "disagree": 2, "too_close_to_tell": 31}}, "all methods": {"on_each_member's_sign": {"agree": 17, "disagree": 0}, "on_each_pair's_order": {"agree": 101, "disagree": 2, "too_close_to_tell": 33}}, "r²SCAN+rVV10 against rev-vdW-DF2": {"on_each_member's_sign": {"agree": 17, "disagree": 0}, "on_each_pair's_order": {"agree": 108, "disagree": 0, "too_close_to_tell": 28}, "mean_difference": 41.2, "mean_absolute_difference_as_percent_of_the_mean_size": 7.4, "mean_absolute_difference_in_changes_between_members_as_percent_of_their_mean_size": 13.4}, "optB88-vdW against rev-vdW-DF2": {"on_each_member's_sign": {"agree": 17, "disagree": 0}, "on_each_pair's_order": {"agree": 108, "disagree": 1, "too_close_to_tell": 27}, "mean_difference": 5.88, "mean_absolute_difference_as_percent_of_the_mean_size": 2.1, "mean_absolute_difference_in_changes_between_members_as_percent_of_their_mean_size": 13.9}, "RPBE against rev-vdW-DF2": {"on_each_member's_sign": {"agree": 7, "disagree": 0}, "on_each_pair's_order": {"agree": 14, "disagree": 0, "too_close_to_tell": 7}, "mean_difference": 42.9, "mean_absolute_difference_as_percent_of_the_mean_size": 12.2, "mean_absolute_difference_in_changes_between_members_as_percent_of_their_mean_size": 53.4}}}, {"quantity": "the width of the film's window of self-limited growth up to 400 °C, in K (25 for each temperature in it)", "methods_and_checks": ["Our own mean-field simulations of thermal ALD on one face of the film, every 25 °C from 50 to 650 °C, with rate constants from plane-wave DFT: rev-vdW-DF2's structures and vibrations, and each functional's single points. Doses are 10 Pa of the precursor for 2 s and 100 Pa of each co-reactant for 10 s. optB88-vdW is close kin to rev-vdW-DF2, and RPBE has no dispersion, which can give a molecule a false barrier to landing. The model has only the film's own surface and buries free carbon only where a quantity says so, so it can miss the decomposition that ends a real window. It assumes that by-products never return, so that an uphill cycle can run, that a dose of Si or B limits itself, and that just one layer of a compound film can react in a cycle, and mixes freely. It also assumes that H and a co-reactant's own species don't crowd the precursor's, though in DFT's layers they do. Many windows rest on that, so a note gives rev-vdW-DF2's value with shared crowding where it differs. Each cycle has its own list of steps, whose choice can change a carbon-bearing precursor's growth hundreds of times, and decide whether there is any. A full layer can jam, since a step's products need their whole size in it, which can give a false lack of growth. Growth counts as the film's where it's near its composition, the precursor doesn't go on depositing with its residues, and no one foreign solid stays favoured, with over one atom a nm² of its foreign elements on the face, through all the doses (in unlimited growth, the precursor's) of the last cycle, or of most of the last ones where they swing. One usually is after some dose, so a real film may be impure. Growth doesn't count as self-limited where a longer dose of the precursor, or of a co-reactant with Al or Zn, was found to raise the deposit steeply, to several layers. All four functionals put every checked deposition from a halide, a carbonyl or RuO4 too far uphill, by about half of its enthalpy's mean size, so a lack of growth, or etching, may be false even where they agree. This model missed our pass mark against published processes (70% of each outcome right, and temperatures within 50 K, better than guessing their median and 75% in order). So did an earlier version, whose cases guided its changes. It ran at its own doses, on flat faces, and is fitted to no case, but wasn't built blind to any. Growth counted, self-limited or not, at any temperature that the paper tried, unless one foreign solid stayed favoured. The figures are rev-vdW-DF2's. Its new cases are too few for a pass. Of 6 processes that grew the metal, it grew it in 3, but all of those are just old cases with one more dose. In 6 that grew an oxide or a nitride, it grew no metal, but nothing else either. For 7 precursors, its temperatures of decomposition were a mean 219 K from the published ones (42% of the absolute temperature; +162 K with its sign), or 120 K (23%; +40 K) if their carbon can become graphite, against 85 K for guessing their median. Many of the published ones are only upper bounds, and one is disputed. On the old cases, which are no test of the changes, it grew the metal in 19 of the 24 that did (RPBE in 4, and rev-vdW-DF2 in 2 if every adsorbate crowds every other), and wrongly in 3 of the 11 that didn't. It was off by 78 K (16%; +58 K) in 18 lowest reported temperatures of growth, against 47 K for guessing, and by 267 K (50%; +255 K) in 8 of decomposition, or 126 K (24%; +37 K) with graphite, against 86 K. Temperatures outside 50 to 650 °C count as those ends, and without graphite 9 of the 15 precursors didn't decompose below 650 °C. Most of the processes that grew the metal burn the ligands of Ru, Rh or Ir, and none confirms the model's growth from a chloride, or of a silicide or an aluminide. The model also missed our pass mark on published processes for Co, Cu, Ni, Pt, W and four nitrides, with no silicide or aluminide among them. They were listed beforehand, but the model was then changed after runs on closely related cycles, and a few weren't calculated. In rev-vdW-DF2 it grew the metal in 13 of 15 that did (7 if every adsorbate crowds every other, and 4 in RPBE), though two of those were only a Cu precursor's own decomposition. The count stayed at 13 until more of nitrogen's steps were added, which made it 14, but that came after these results had been seen, so the gain is no test. It grew the metal in just 2 of 12 more that had been set aside as poorer tests. It grew a conducting nitride in 2 of 10 that did, and only from 450 °C. Of 28 that gave an oxide, another nitride or nothing, it wrongly grew the conductor in 11 (4 with that crowding), and nothing in 14. With O₂ or O₃ as the only co-reactant, all 12 processes of Co, Cu, Ni and W really gave oxides, but it gave the metal in 7. It was off by a mean 122 K (23% of the absolute temperature; +89 K with its sign) in 11 lowest reported temperatures of growth, most of all on the nitrides, against 79 K for guessing their median. In 11 temperatures of decomposition, many only bounds and none on Cu or Ni, it was off by 264 K (51%; +264 K), or 135 K (26%; +84 K) with graphite, against 66 K. Those figures count as 650 °C the 2 that didn't grow below that, and the 7 that didn't decompose (1 with graphite)."], "members": [{"member": "Ir(C2H4)2(acac)", "note": "With shared crowding, 50 K. The precursor's own deposition leaves 25 K of rev-vdW-DF2's window if its carbon can also become graphite with no barrier. At 275 °C rev-vdW-DF2 favours solid C after Ir(C2H4)2(acac), by 0.99 eV an atom; and IrO2 after O3, by 1.02 eV an atom. The model keeps such atoms on top, for another dose to remove, so a real film may be less pure, or that solid. The precursor's carbon has no sink in the model's main runs, so any that stays shuts the face, and limits the growth by assumption. A lack of deposition by the precursor alone, or a window's upper end, is therefore no sign that it's stable. Only bare C atoms and chains become graphite, so any other fragments can jam the face, and delay that by over 100 K. IrO2 or IrO3 leaves as fast as its vapour pressure in the model allows at 325 to 350 and 425 to 650 °C in rev-vdW-DF2; 500 to 650 °C in r²SCAN+rVV10; 325 to 650 °C in optB88-vdW. That rate is an upper bound, and the pressure can be several powers of ten off, so any etching, onset or end of growth there is unsure. Up to 400 °C the film is etched as IrO3 in only some functionals (50 to 400 °C in RPBE), so that may be their error. At 50 °C that gas's vapour pressure is about 1e-21 Pa in rev-vdW-DF2, 1e-30 Pa in r²SCAN+rVV10, 1e-22 Pa in optB88-vdW and 1e2 Pa in RPBE. Near or below the simulated amounts of O*, DFT's layers rebuild the face or react, so their saturation is unsure, and a real face may go on reacting.", "rev-vdW-DF2": 250.0, "r²SCAN+rVV10": 250.0, "optB88-vdW": 175.0, "RPBE": 0.0}, {"member": "Ir(C2H4)2Cp", "note": "With shared crowding, 0 K. The precursor's own deposition leaves 175 K of rev-vdW-DF2's window if its carbon can also become graphite with no barrier. At 325 °C rev-vdW-DF2 favours solid C after Ir(C2H4)2Cp, by 0.80 eV an atom; and IrO2 after O3, by 0.97 eV an atom. The model keeps such atoms on top, for another dose to remove, so a real film may be less pure, or that solid. The precursor's carbon has no sink in the model's main runs, so any that stays shuts the face, and limits the growth by assumption. A lack of deposition by the precursor alone, or a window's upper end, is therefore no sign that it's stable. In the other limit, if its carbon can also become graphite with no barrier, which may be too easy, the precursor alone first goes on depositing at 400 °C in rev-vdW-DF2. Only bare C atoms and chains become graphite, so any other fragments can jam the face, and delay that by over 100 K. IrO2 or IrO3 leaves as fast as its vapour pressure in the model allows at 325 to 350 and 425 to 650 °C in rev-vdW-DF2; 500 to 650 °C in r²SCAN+rVV10; 325 to 650 °C in optB88-vdW. That rate is an upper bound, and the pressure can be several powers of ten off, so any etching, onset or end of growth there is unsure. Up to 400 °C the film is etched as IrO3 in only some functionals (50 to 400 °C in RPBE), so that may be their error. At 50 °C that gas's vapour pressure is about 1e-21 Pa in rev-vdW-DF2, 1e-30 Pa in r²SCAN+rVV10, 1e-22 Pa in optB88-vdW and 1e2 Pa in RPBE. Near or below the simulated amounts of O*, DFT's layers rebuild the face or react, so their saturation is unsure, and a real face may go on reacting.", "r²SCAN+rVV10": 100.0, "optB88-vdW": 175.0, "RPBE": 0.0}, {"member": "Ir(CH2CHCH2)(CO)3", "note": "With shared crowding, 0 K. The precursor's own deposition leaves 100 K of rev-vdW-DF2's window if its carbon can also become graphite with no barrier. The model keeps such atoms on top, for another dose to remove, so a real film may be less pure, or that solid. The precursor's carbon has no sink in the model's main runs, so any that stays shuts the face, and limits the growth by assumption. A lack of deposition by the precursor alone, or a window's upper end, is therefore no sign that it's stable. In the other limit, if its carbon can also become graphite with no barrier, which may be too easy, the precursor alone first goes on depositing at 75 °C in rev-vdW-DF2. Only bare C atoms and chains become graphite, so any other fragments can jam the face, and delay that by over 100 K. IrO2 or IrO3 leaves as fast as its vapour pressure in the model allows at 325 to 350 and 425 to 650 °C in rev-vdW-DF2; 500 to 650 °C in r²SCAN+rVV10; 325 to 650 °C in optB88-vdW. That rate is an upper bound, and the pressure can be several powers of ten off, so any etching, onset or end of growth there is unsure. Only thresholds tell the two apart, so it may still rise in step with the dose. At 75 °C that gas's vapour pressure is about 1e-19 Pa in rev-vdW-DF2, 1e-27 Pa in r²SCAN+rVV10, 1e-20 Pa in optB88-vdW and 1e2 Pa in RPBE. Near or below the simulated amounts of O*, DFT's layers rebuild the face or react, so their saturation is unsure, and a real face may go on reacting.", "RPBE": 75.0}, {"member": "Ir(CH2CHCH2)3", "note": "With shared crowding, 50 K. The precursor's own deposition leaves 50 K of rev-vdW-DF2's window if its carbon can also become graphite with no barrier. At 275 °C rev-vdW-DF2 favours solid C after Ir(CH2CHCH2)3, by 1.06 eV an atom; and IrO2 after O3, by 1.02 eV an atom. The model keeps such atoms on top, for another dose to remove, so a real film may be less pure, or that solid. As the precursor lands, a ligand already lets go of much of its hold on the metal, so its binding includes that, and its first barriers aren't those of the whole molecule. Whether a search finds such a form is partly chance, and can make similar precursors' binding differ by over 2 eV. The precursor's carbon has no sink in the model's main runs, so any that stays shuts the face, and limits the growth by assumption. A lack of deposition by the precursor alone, or a window's upper end, is therefore no sign that it's stable. Only bare C atoms and chains become graphite, so any other fragments can jam the face, and delay that by over 100 K. IrO2 or IrO3 leaves as fast as its vapour pressure in the model allows at 325 to 350 and 425 to 650 °C in rev-vdW-DF2; 500 to 650 °C in r²SCAN+rVV10; 325 to 650 °C in optB88-vdW. That rate is an upper bound, and the pressure can be several powers of ten off, so any etching, onset or end of growth there is unsure. Up to 400 °C the film is etched as IrO3 in only some functionals (50 to 400 °C in RPBE), so that may be their error. At 50 °C that gas's vapour pressure is about 1e-21 Pa in rev-vdW-DF2, 1e-30 Pa in r²SCAN+rVV10, 1e-22 Pa in optB88-vdW and 1e2 Pa in RPBE. Near or below the simulated amounts of O*, DFT's layers rebuild the face or react, so their saturation is unsure, and a real face may go on reacting.", "rev-vdW-DF2": 250.0, "optB88-vdW": 250.0, "RPBE": 0.0}, {"member": "Ir(CH2CHCHCH2)Cp", "note": "With shared crowding, 0 K. At 350 °C rev-vdW-DF2 favours solid C after Ir(CH2CHCHCH2)Cp, by 1.20 eV an atom; and IrO2 after O3, by 0.95 eV an atom. The model keeps such atoms on top, for another dose to remove, so a real film may be less pure, or that solid. The precursor's carbon has no sink in the model's main runs, so any that stays shuts the face, and limits the growth by assumption. A lack of deposition by the precursor alone, or a window's upper end, is therefore no sign that it's stable. In the other limit, if its carbon can also become graphite with no barrier, which may be too easy, the precursor alone first goes on depositing at 475 °C in rev-vdW-DF2. Only bare C atoms and chains become graphite, so any other fragments can jam the face, and delay that by over 100 K. IrO2 or IrO3 leaves as fast as its vapour pressure in the model allows at 325 to 350 and 425 to 650 °C in rev-vdW-DF2; 500 to 650 °C in r²SCAN+rVV10; 325 to 650 °C in optB88-vdW. That rate is an upper bound, and the pressure can be several powers of ten off, so any etching, onset or end of growth there is unsure. Up to 400 °C the film is etched as IrO3 in only some functionals (50 to 400 °C in RPBE), so that may be their error. At 50 °C that gas's vapour pressure is about 1e-21 Pa in rev-vdW-DF2, 1e-30 Pa in r²SCAN+rVV10, 1e-22 Pa in optB88-vdW and 1e2 Pa in RPBE. Near or below the simulated amounts of O*, DFT's layers rebuild the face or react, so their saturation is unsure, and a real face may go on reacting.", "r²SCAN+rVV10": 100.0, "optB88-vdW": 100.0, "RPBE": 0.0}, {"member": "Ir(EtCp)(CO)2", "note": "With shared crowding, 0 K. The precursor's own deposition leaves 0 K of rev-vdW-DF2's window if its carbon can also become graphite with no barrier. At 375 °C rev-vdW-DF2 favours solid C after Ir(EtCp)(CO)2, by 1.01 eV an atom; and IrO2 after O3, by 0.92 eV an atom. The model keeps such atoms on top, for another dose to remove, so a real film may be less pure, or that solid. At 600 °C in r²SCAN+rVV10 the deposit rises in step with the precursor's dose, though the precursor alone deposits almost nothing. That run has only the shared steps, and may crowd the precursor's own O, N or Si differently, so either result may be false. As the precursor lands, a ligand already lets go of much of its hold on the metal, so its binding includes that, and its first barriers aren't those of the whole molecule. Whether a search finds such a form is partly chance, and can make similar precursors' binding differ by over 2 eV. The precursor's carbon has no sink in the model's main runs, so any that stays shuts the face, and limits the growth by assumption. A lack of deposition by the precursor alone, or a window's upper end, is therefore no sign that it's stable. Only bare C atoms and chains become graphite, so any other fragments can jam the face, and delay that by over 100 K. IrO2 or IrO3 leaves as fast as its vapour pressure in the model allows at 325 to 350 and 425 to 650 °C in rev-vdW-DF2; 500 to 650 °C in r²SCAN+rVV10; 350 to 650 °C in optB88-vdW. That rate is an upper bound, and the pressure can be several powers of ten off, so any etching, onset or end of growth there is unsure. Growth counts as self-limited at 400 °C in rev-vdW-DF2, but may not be saturated, since at up to 100 K less the deposit rises steeply with a longer dose. Up to 400 °C the film is etched as IrO3 in only some functionals (50 to 400 °C in RPBE), so that may be their error. At 50 °C that gas's vapour pressure is about 1e-21 Pa in rev-vdW-DF2, 1e-30 Pa in r²SCAN+rVV10, 1e-22 Pa in optB88-vdW and 1e2 Pa in RPBE. Near or below the simulated amounts of O*, DFT's layers rebuild the face or react, so their saturation is unsure, and a real face may go on reacting.", "rev-vdW-DF2": 25.0, "r²SCAN+rVV10": 100.0, "optB88-vdW": 0.0, "RPBE": 0.0}, {"member": "Ir(EtCp)(chd)", "note": "With shared crowding, 0 K. The precursor's own deposition leaves 50 K of rev-vdW-DF2's window if its carbon can also become graphite with no barrier. At 350 °C rev-vdW-DF2 favours solid C after Ir(EtCp)(chd), by 0.67 eV an atom; and IrO2 after O3, by 0.95 eV an atom. The model keeps such atoms on top, for another dose to remove, so a real film may be less pure, or that solid. The precursor's carbon has no sink in the model's main runs, so any that stays shuts the face, and limits the growth by assumption. A lack of deposition by the precursor alone, or a window's upper end, is therefore no sign that it's stable. In the other limit, if its carbon can also become graphite with no barrier, which may be too easy, the precursor alone first goes on depositing at 350 °C in rev-vdW-DF2. Only bare C atoms and chains become graphite, so any other fragments can jam the face, and delay that by over 100 K. IrO2 or IrO3 leaves as fast as its vapour pressure in the model allows at 325 to 350 and 425 to 650 °C in rev-vdW-DF2; 500 to 650 °C in r²SCAN+rVV10; 325 to 650 °C in optB88-vdW. That rate is an upper bound, and the pressure can be several powers of ten off, so any etching, onset or end of growth there is unsure. Up to 400 °C the film is etched as IrO3 in only some functionals (400 °C in rev-vdW-DF2; 50 to 400 °C in RPBE), so that may be their error. At 50 °C that gas's vapour pressure is about 1e-21 Pa in rev-vdW-DF2, 1e-30 Pa in r²SCAN+rVV10, 1e-22 Pa in optB88-vdW and 1e2 Pa in RPBE. Near or below the simulated amounts of O*, DFT's layers rebuild the face or react, so their saturation is unsure, and a real face may go on reacting.", "rev-vdW-DF2": 100.0, "optB88-vdW": 100.0, "RPBE": 0.0}, {"member": "Ir(EtCp)(cod)", "note": "With shared crowding, 0 K. The precursor's own deposition leaves 50 K of rev-vdW-DF2's window if its carbon can also become graphite with no barrier. At 350 °C rev-vdW-DF2 favours solid C after Ir(EtCp)(cod), by 0.70 eV an atom; and IrO2 after O3, by 0.95 eV an atom. The model keeps such atoms on top, for another dose to remove, so a real film may be less pure, or that solid. The precursor's carbon has no sink in the model's main runs, so any that stays shuts the face, and limits the growth by assumption. A lack of deposition by the precursor alone, or a window's upper end, is therefore no sign that it's stable. In the other limit, if its carbon can also become graphite with no barrier, which may be too easy, the precursor alone first goes on depositing at 350 °C in rev-vdW-DF2. Only bare C atoms and chains become graphite, so any other fragments can jam the face, and delay that by over 100 K. IrO2 or IrO3 leaves as fast as its vapour pressure in the model allows at 325 to 350 and 425 to 650 °C in rev-vdW-DF2; 500 to 650 °C in r²SCAN+rVV10; 325 to 650 °C in optB88-vdW. That rate is an upper bound, and the pressure can be several powers of ten off, so any etching, onset or end of growth there is unsure. Up to 400 °C the film is etched as IrO3 in only some functionals (400 °C in rev-vdW-DF2; 400 °C in optB88-vdW; 50 to 400 °C in RPBE), so that may be their error. At 50 °C that gas's vapour pressure is about 1e-21 Pa in rev-vdW-DF2, 1e-30 Pa in r²SCAN+rVV10, 1e-22 Pa in optB88-vdW and 1e2 Pa in RPBE. Near or below the simulated amounts of O*, DFT's layers rebuild the face or react, so their saturation is unsure, and a real face may go on reacting.", "rev-vdW-DF2": 100.0, "r²SCAN+rVV10": 75.0, "optB88-vdW": 100.0, "RPBE": 0.0}, {"member": "Ir(Me-amd)(CO)2", "note": "With shared crowding, 0 K. The precursor's own deposition leaves 25 K of rev-vdW-DF2's window if its carbon can also become graphite with no barrier. At 250 °C rev-vdW-DF2 favours solid C after Ir(Me-amd)(CO)2, by 0.84 eV an atom; and IrO2 after O3, by 1.05 eV an atom. The model keeps such atoms on top, for another dose to remove, so a real film may be less pure, or that solid. The precursor's carbon has no sink in the model's main runs, so any that stays shuts the face, and limits the growth by assumption. A lack of deposition by the precursor alone, or a window's upper end, is therefore no sign that it's stable. In the other limit, if its carbon can also become graphite with no barrier, which may be too easy, the precursor alone first goes on depositing at 175 °C in rev-vdW-DF2. Only bare C atoms and chains become graphite, so any other fragments can jam the face, and delay that by over 100 K. IrO2 or IrO3 leaves as fast as its vapour pressure in the model allows at 325 to 350 and 425 to 650 °C in rev-vdW-DF2; 500 to 650 °C in r²SCAN+rVV10; 325 to 650 °C in optB88-vdW. That rate is an upper bound, and the pressure can be several powers of ten off, so any etching, onset or end of growth there is unsure. Up to 400 °C the film is etched as IrO3 in only some functionals (50 to 400 °C in RPBE), so that may be their error. At 50 °C that gas's vapour pressure is about 1e-21 Pa in rev-vdW-DF2, 1e-30 Pa in r²SCAN+rVV10, 1e-22 Pa in optB88-vdW and 1e2 Pa in RPBE. Near or below the simulated amounts of O*, DFT's layers rebuild the face or react, so their saturation is unsure, and a real face may go on reacting.", "optB88-vdW": 25.0, "RPBE": 0.0}, {"member": "Ir(MeCp)(chd)", "note": "With shared crowding, 0 K. At 275 °C rev-vdW-DF2 favours solid C after Ir(MeCp)(chd), by 0.66 eV an atom; and IrO2 after O3, by 1.02 eV an atom. The model keeps such atoms on top, for another dose to remove, so a real film may be less pure, or that solid. The precursor's carbon has no sink in the model's main runs, so any that stays shuts the face, and limits the growth by assumption. A lack of deposition by the precursor alone, or a window's upper end, is therefore no sign that it's stable. In the other limit, if its carbon can also become graphite with no barrier, which may be too easy, the precursor alone first goes on depositing at 425 °C in rev-vdW-DF2. Only bare C atoms and chains become graphite, so any other fragments can jam the face, and delay that by over 100 K. IrO2 or IrO3 leaves as fast as its vapour pressure in the model allows at 325 to 350 and 425 to 650 °C in rev-vdW-DF2; 500 to 650 °C in r²SCAN+rVV10; 325 to 650 °C in optB88-vdW. That rate is an upper bound, and the pressure can be several powers of ten off, so any etching, onset or end of growth there is unsure. Up to 400 °C the film is etched as IrO3 in only some functionals (50 to 400 °C in RPBE), so that may be their error. At 50 °C that gas's vapour pressure is about 1e-21 Pa in rev-vdW-DF2, 1e-30 Pa in r²SCAN+rVV10, 1e-22 Pa in optB88-vdW and 1e2 Pa in RPBE. Near or below the simulated amounts of O*, DFT's layers rebuild the face or react, so their saturation is unsure, and a real face may go on reacting.", "r²SCAN+rVV10": 175.0, "RPBE": 0.0}, {"member": "Ir(MeCp)(cod)", "note": "With shared crowding, 0 K. At 350 °C rev-vdW-DF2 favours solid C after Ir(MeCp)(cod), by 0.85 eV an atom; and IrO2 after O3, by 0.95 eV an atom. The model keeps such atoms on top, for another dose to remove, so a real film may be less pure, or that solid. The precursor's carbon has no sink in the model's main runs, so any that stays shuts the face, and limits the growth by assumption. A lack of deposition by the precursor alone, or a window's upper end, is therefore no sign that it's stable. In the other limit, if its carbon can also become graphite with no barrier, which may be too easy, the precursor alone first goes on depositing at 400 °C in rev-vdW-DF2. Only bare C atoms and chains become graphite, so any other fragments can jam the face, and delay that by over 100 K. IrO2 or IrO3 leaves as fast as its vapour pressure in the model allows at 325 to 350 and 425 to 650 °C in rev-vdW-DF2; 500 to 650 °C in r²SCAN+rVV10; 325 to 650 °C in optB88-vdW. That rate is an upper bound, and the pressure can be several powers of ten off, so any etching, onset or end of growth there is unsure. Up to 400 °C the film is etched as IrO3 in only some functionals (400 °C in rev-vdW-DF2; 400 °C in optB88-vdW; 50 to 400 °C in RPBE), so that may be their error. At 50 °C that gas's vapour pressure is about 1e-21 Pa in rev-vdW-DF2, 1e-30 Pa in r²SCAN+rVV10, 1e-22 Pa in optB88-vdW and 1e2 Pa in RPBE. Near or below the simulated amounts of O*, DFT's layers rebuild the face or react, so their saturation is unsure, and a real face may go on reacting.", "rev-vdW-DF2": 100.0, "r²SCAN+rVV10": 100.0, "optB88-vdW": 100.0, "RPBE": 0.0}, {"member": "Ir(acac)(CO)2", "note": "With shared crowding, 25 K. The precursor's own deposition leaves 25 K of rev-vdW-DF2's window if its carbon can also become graphite with no barrier. At 250 °C rev-vdW-DF2 favours solid C after Ir(acac)(CO)2, by 1.01 eV an atom; and IrO2 after O3, by 1.05 eV an atom. The model keeps such atoms on top, for another dose to remove, so a real film may be less pure, or that solid. The precursor's carbon has no sink in the model's main runs, so any that stays shuts the face, and limits the growth by assumption. A lack of deposition by the precursor alone, or a window's upper end, is therefore no sign that it's stable. In the other limit, if its carbon can also become graphite with no barrier, which may be too easy, the precursor alone first goes on depositing at 175 °C in rev-vdW-DF2. Only bare C atoms and chains become graphite, so any other fragments can jam the face, and delay that by over 100 K. IrO2 or IrO3 leaves as fast as its vapour pressure in the model allows at 325 to 350 and 425 to 650 °C in rev-vdW-DF2; 500 to 650 °C in r²SCAN+rVV10; 325 to 650 °C in optB88-vdW. That rate is an upper bound, and the pressure can be several powers of ten off, so any etching, onset or end of growth there is unsure. Up to 400 °C the film is etched as IrO3 in only some functionals (50 to 400 °C in RPBE), so that may be their error. At 50 °C that gas's vapour pressure is about 1e-21 Pa in rev-vdW-DF2, 1e-30 Pa in r²SCAN+rVV10, 1e-22 Pa in optB88-vdW and 1e2 Pa in RPBE. Near or below the simulated amounts of O*, DFT's layers rebuild the face or react, so their saturation is unsure, and a real face may go on reacting.", "RPBE": 0.0}, {"member": "Ir(acac)3", "note": "With shared crowding, 0 K. The precursor's own deposition leaves 75 K of rev-vdW-DF2's window if its carbon can also become graphite with no barrier. At 275 °C rev-vdW-DF2 favours solid C after Ir(acac)3, by 0.81 eV an atom; and IrO2 after O3, by 1.02 eV an atom. The model keeps such atoms on top, for another dose to remove, so a real film may be less pure, or that solid. The precursor's carbon has no sink in the model's main runs, so any that stays shuts the face, and limits the growth by assumption. A lack of deposition by the precursor alone, or a window's upper end, is therefore no sign that it's stable. Only bare C atoms and chains become graphite, so any other fragments can jam the face, and delay that by over 100 K. IrO2 or IrO3 leaves as fast as its vapour pressure in the model allows at 325 to 350 and 425 to 650 °C in rev-vdW-DF2; 500 to 650 °C in r²SCAN+rVV10; 325 to 650 °C in optB88-vdW. That rate is an upper bound, and the pressure can be several powers of ten off, so any etching, onset or end of growth there is unsure. Up to 400 °C the film is etched as IrO3 in only some functionals (400 °C in rev-vdW-DF2; 400 °C in optB88-vdW; 50 to 400 °C in RPBE), so that may be their error. At 50 °C that gas's vapour pressure is about 1e-21 Pa in rev-vdW-DF2, 1e-30 Pa in r²SCAN+rVV10, 1e-22 Pa in optB88-vdW and 1e2 Pa in RPBE. Near or below the simulated amounts of O*, DFT's layers rebuild the face or react, so their saturation is unsure, and a real face may go on reacting.", "optB88-vdW": 175.0, "RPBE": 0.0}, {"member": "Ir(cod)Cp", "note": "The precursor's carbon has no sink in the model's main runs, so any that stays shuts the face, and limits the growth by assumption. A lack of deposition by the precursor alone, or a window's upper end, is therefore no sign that it's stable. In the other limit, if its carbon can also become graphite with no barrier, which may be too easy, the precursor alone first goes on depositing at 450 °C in rev-vdW-DF2. Only bare C atoms and chains become graphite, so any other fragments can jam the face, and delay that by over 100 K. IrO2 or IrO3 leaves as fast as its vapour pressure in the model allows at 325 to 350 and 425 to 650 °C in rev-vdW-DF2; 500 to 650 °C in r²SCAN+rVV10; 350 to 650 °C in optB88-vdW. That rate is an upper bound, and the pressure can be several powers of ten off, so any etching, onset or end of growth there is unsure. At 400 °C in rev-vdW-DF2; 400 °C in optB88-vdW the cycles don't settle, but swing, and their mean is given. Such swings need the model's uniform layer, and may not be real. Up to 400 °C the film is etched as IrO3 in only some functionals (350 to 400 °C in rev-vdW-DF2; 375 to 400 °C in optB88-vdW; 50 to 400 °C in RPBE), so that may be their error. At 50 °C that gas's vapour pressure is about 1e-21 Pa in rev-vdW-DF2, 1e-30 Pa in r²SCAN+rVV10, 1e-22 Pa in optB88-vdW and 1e2 Pa in RPBE. Near or below the simulated amounts of O*, DFT's layers rebuild the face or react, so their saturation is unsure, and a real face may go on reacting.", "rev-vdW-DF2": 0.0, "r²SCAN+rVV10": 0.0, "RPBE": 0.0}, {"member": "Ir(hfac)(CO)2", "note": "With shared crowding, 25 K. At 350 °C rev-vdW-DF2 favours solid C after Ir(hfac)(CO)2, by 0.42 eV an atom; and IrO2 after O3, by 0.95 eV an atom. The model keeps such atoms on top, for another dose to remove, so a real film may be less pure, or that solid. The precursor's carbon has no sink in the model's main runs, so any that stays shuts the face, and limits the growth by assumption. A lack of deposition by the precursor alone, or a window's upper end, is therefore no sign that it's stable. In the other limit, if its carbon can also become graphite with no barrier, which may be too easy, the precursor alone still stops up to 650 °C in rev-vdW-DF2. Other residues, or fragments that don't reach bare C, can still shut the face, so that is no sign of stability either. IrO2 or IrO3 leaves as fast as its vapour pressure in the model allows at 325 to 350 and 400 to 650 °C in rev-vdW-DF2; 500 to 650 °C in r²SCAN+rVV10; 325 to 650 °C in optB88-vdW. That rate is an upper bound, and the pressure can be several powers of ten off, so any etching, onset or end of growth there is unsure. At 325 °C in r²SCAN+rVV10; 350 to 400 °C in optB88-vdW the cycles don't settle, but swing, and their mean is given. Such swings need the model's uniform layer, and may not be real. Up to 400 °C the film is etched as IrO3 in only some functionals (50 to 400 °C in RPBE), so that may be their error. At 50 °C that gas's vapour pressure is about 1e-21 Pa in rev-vdW-DF2, 1e-30 Pa in r²SCAN+rVV10, 1e-22 Pa in optB88-vdW and 1e2 Pa in RPBE. Near or below the simulated amounts of O*, DFT's layers rebuild the face or react, so their saturation is unsure, and a real face may go on reacting.", "r²SCAN+rVV10": 100.0, "RPBE": 0.0}, {"member": "IrCl(CO)3", "note": "The precursor's carbon has no sink in the model's main runs, so any that stays shuts the face, and limits the growth by assumption. A lack of deposition by the precursor alone, or a window's upper end, is therefore no sign that it's stable. Only bare C atoms and chains become graphite, so any other fragments can jam the face, and delay that by over 100 K. IrCl3 (which is assumed to be as volatile as IrI3) or IrO2 or IrO3 leaves as fast as its vapour pressure in the model allows at 325 to 350 and 425 to 650 °C in rev-vdW-DF2; 500 to 650 °C in r²SCAN+rVV10; 325 to 650 °C in optB88-vdW. That rate is an upper bound, and the pressure can be several powers of ten off, so any etching, onset or end of growth there is unsure. At 50 °C that gas's vapour pressure is about 1e-21 Pa in rev-vdW-DF2, 1e-30 Pa in r²SCAN+rVV10, 1e-22 Pa in optB88-vdW and 1e2 Pa in RPBE. Near or below the simulated amounts of O*, DFT's layers rebuild the face or react, so their saturation is unsure, and a real face may go on reacting.", "rev-vdW-DF2": 0.0, "r²SCAN+rVV10": 25.0, "optB88-vdW": 0.0, "RPBE": 0.0}, {"member": "IrCp(CO)2", "note": "With shared crowding, 25 K. At 350 °C rev-vdW-DF2 favours solid C after IrCp(CO)2, by 1.12 eV an atom; and IrO2 after O3, by 0.95 eV an atom. The model keeps such atoms on top, for another dose to remove, so a real film may be less pure, or that solid. As the precursor lands, a ligand already lets go of much of its hold on the metal, so its binding includes that, and its first barriers aren't those of the whole molecule. Whether a search finds such a form is partly chance, and can make similar precursors' binding differ by over 2 eV. The precursor's carbon has no sink in the model's main runs, so any that stays shuts the face, and limits the growth by assumption. A lack of deposition by the precursor alone, or a window's upper end, is therefore no sign that it's stable. In the other limit, if its carbon can also become graphite with no barrier, which may be too easy, the precursor alone first goes on depositing at 450 °C in rev-vdW-DF2. Only bare C atoms and chains become graphite, so any other fragments can jam the face, and delay that by over 100 K. IrO2 or IrO3 leaves as fast as its vapour pressure in the model allows at 325 to 350 and 425 to 650 °C in rev-vdW-DF2; 500 to 650 °C in r²SCAN+rVV10; 325 to 650 °C in optB88-vdW. That rate is an upper bound, and the pressure can be several powers of ten off, so any etching, onset or end of growth there is unsure. Up to 400 °C the film is etched as IrO3 in only some functionals (50 to 400 °C in RPBE), so that may be their error. At 50 °C that gas's vapour pressure is about 1e-21 Pa in rev-vdW-DF2, 1e-30 Pa in r²SCAN+rVV10, 1e-22 Pa in optB88-vdW and 1e2 Pa in RPBE. Near or below the simulated amounts of O*, DFT's layers rebuild the face or react, so their saturation is unsure, and a real face may go on reacting.", "RPBE": 0.0}, {"member": "IrH(CO)4", "note": "At 75 °C rev-vdW-DF2 favours solid IrO2 after O3, by 1.26 eV an atom. The model keeps such atoms on top, for another dose to remove, so a real film may be less pure, or that solid. The precursor's carbon has no sink in the model's main runs, so any that stays shuts the face, and limits the growth by assumption. A lack of deposition by the precursor alone, or a window's upper end, is therefore no sign that it's stable. In the other limit, if its carbon can also become graphite with no barrier, which may be too easy, the precursor alone first goes on depositing at 75 °C in rev-vdW-DF2. Only bare C atoms and chains become graphite, so any other fragments can jam the face, and delay that by over 100 K. IrO2 or IrO3 leaves as fast as its vapour pressure in the model allows at 325 to 350 and 425 to 650 °C in rev-vdW-DF2; 500 to 650 °C in r²SCAN+rVV10; 325 to 650 °C in optB88-vdW. That rate is an upper bound, and the pressure can be several powers of ten off, so any etching, onset or end of growth there is unsure. Near or below the simulated amounts of O*, DFT's layers rebuild the face or react, so their saturation is unsure, and a real face may go on reacting."}, {"member": "IrH(PF3)4", "note": "With shared crowding, 0 K. The model keeps such atoms on top, for another dose to remove, so a real film may be less pure, or that solid. IrO2 or IrO3 leaves as fast as its vapour pressure in the model allows at 325 to 350 and 425 to 650 °C in rev-vdW-DF2; 500 to 650 °C in r²SCAN+rVV10; 325 to 650 °C in optB88-vdW. That rate is an upper bound, and the pressure can be several powers of ten off, so any etching, onset or end of growth there is unsure. Up to 400 °C the film is etched as IrO3 in only some functionals (400 °C in rev-vdW-DF2; 50 to 400 °C in RPBE), so that may be their error. At 50 °C that gas's vapour pressure is about 1e-21 Pa in rev-vdW-DF2, 1e-30 Pa in r²SCAN+rVV10, 1e-22 Pa in optB88-vdW and 1e2 Pa in RPBE. Near or below the simulated amounts of O*, DFT's layers rebuild the face or react, so their saturation is unsure, and a real face may go on reacting.", "rev-vdW-DF2": 350.0, "r²SCAN+rVV10": 250.0, "optB88-vdW": 350.0, "RPBE": 0.0}]}]}